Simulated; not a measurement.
{"series": "Thermal ALD on Rh(111) with N2H4", "what_changes": "the metal's precursor", "about": "These values are gathered from the members' own records, and the series may have further members that aren't given here. A pair of members is compared in the methods that have both. The methods disagree on it if two put it in opposite orders, each by more than any stated margin, and it's otherwise too close to tell if one is within that margin. Signs are counted likewise. A percentage is null where the mean size is within the margin. Agreement between methods doesn't show that they're right.", "quantities": [{"quantity": "the lowest temperature at which the film grows, limited or not, in K", "methods_and_checks": ["Our own mean-field simulations of thermal ALD on one face of the film, every 25 °C from 50 to 650 °C, with rate constants from plane-wave DFT: rev-vdW-DF2's structures and vibrations, and each functional's single points. Doses are 10 Pa of the precursor for 2 s and 100 Pa of each co-reactant for 10 s. optB88-vdW is close kin to rev-vdW-DF2, and RPBE has no dispersion, which can give a molecule a false barrier to landing. The model has only the film's own surface and buries free carbon only where a quantity says so, so it can miss the decomposition that ends a real window. It assumes that by-products never return, so that an uphill cycle can run, that a dose of Si or B limits itself, and that just one layer of a compound film can react in a cycle, and mixes freely. It also assumes that H and a co-reactant's own species don't crowd the precursor's, though in DFT's layers they do. Many windows rest on that, so a note gives rev-vdW-DF2's value with shared crowding where it differs. Each cycle has its own list of steps, whose choice can change a carbon-bearing precursor's growth hundreds of times, and decide whether there is any. A full layer can jam, since a step's products need their whole size in it, which can give a false lack of growth. Growth can be very sensitive to those sizes: making one residue 7% smaller cut one cycle's a hundredfold, and giving fragments that differ only in H their own sizes, in place of one, moved some onsets by over 200 K, in several functionals alike. Growth counts as the film's where it's near its composition, the precursor doesn't go on depositing with its residues, and no one foreign solid stays favoured, with over one atom a nm² of its foreign elements on the face, through all the doses (in unlimited growth, the precursor's) of the last cycle, or of most of the last ones where they swing. One usually is after some dose, so a real film may be impure. Growth doesn't count as self-limited where a longer dose of the precursor, or of a co-reactant with Al or Zn, was found to raise the deposit steeply, to several layers. All four functionals put every checked deposition from a halide, a carbonyl or RuO4 too far uphill, by about half of its enthalpy's mean size, so a lack of growth, or etching, may be false even where they agree. This model missed our pass mark against published processes (70% of each outcome right, and temperatures within 50 K, better than guessing their median and 75% in order). So did an earlier version, whose cases guided its changes. It ran at its own doses, on flat faces, and is fitted to no case, but wasn't built blind to any. Growth counted, self-limited or not, at any temperature that the paper tried, unless one foreign solid stayed favoured. The figures are rev-vdW-DF2's. Its new cases are too few for a pass. Of 6 processes that grew the metal, it grew it in 3, but all of those are just old cases with one more dose. In 6 that grew an oxide or a nitride, it grew no metal, but nothing else either. For 7 precursors, its temperatures of decomposition were a mean 219 K from the published ones (42% of the absolute temperature; +162 K with its sign), or 120 K (23%; +40 K) if their carbon can become graphite, against 85 K for guessing their median. Many of the published ones are only upper bounds, and one is disputed. On the old cases, which are no test of the changes, it grew the metal in 19 of the 24 that did (RPBE in 4, and rev-vdW-DF2 in 2 if every adsorbate crowds every other), and wrongly in 3 of the 11 that didn't. It was off by 78 K (16%; +58 K) in 18 lowest reported temperatures of growth, against 47 K for guessing, and by 267 K (50%; +255 K) in 8 of decomposition, or 126 K (24%; +37 K) with graphite, against 86 K. Temperatures outside 50 to 650 °C count as those ends, and without graphite 9 of the 15 precursors didn't decompose below 650 °C. Most of the processes that grew the metal burn the ligands of Ru, Rh or Ir, and none confirms the model's growth from a chloride, or of a silicide or an aluminide. The model also missed our pass mark on published processes for Co, Cu, Ni, Pt, W and four nitrides, with no silicide or aluminide among them. They were listed beforehand, but the model was then changed after runs on closely related cycles, and a few weren't calculated. In rev-vdW-DF2 it grew the metal in 13 of 15 that did (7 if every adsorbate crowds every other, and 4 in RPBE), though two of those were only a Cu precursor's own decomposition. The count stayed at 13 until more of nitrogen's steps were added, which made it 14, but that came after these results had been seen, so the gain is no test. It grew the metal in just 2 of 12 more that had been set aside as poorer tests. It grew a conducting nitride in 2 of 10 that did, and only from 450 °C. Of 28 that gave an oxide, another nitride or nothing, it wrongly grew the conductor in 11 (4 with that crowding), and nothing in 14. With O₂ or O₃ as the only co-reactant, all 12 processes of Co, Cu, Ni and W really gave oxides, but it gave the metal in 7. It was off by a mean 122 K (23% of the absolute temperature; +89 K with its sign) in 11 lowest reported temperatures of growth, most of all on the nitrides, against 79 K for guessing their median. In 11 temperatures of decomposition, many only bounds and none on Cu or Ni, it was off by 264 K (51%; +264 K), or 135 K (26%; +84 K) with graphite, against 66 K. Those figures count as 650 °C the 2 that didn't grow below that, and the 7 that didn't decompose (1 with graphite)."], "members": [{"member": "Rh(C2H4)2(acac)", "note": "None up to 923 K in RPBE. With shared crowding, 598 K. The cycles already deposit from 473 K in rev-vdW-DF2 (solid C), 523 K in r²SCAN+rVV10 (solid C) and 473 K in optB88-vdW (solid C), and only the favouring of that solid keeps this from counting. How much of it would form wasn't calculated. At 325 °C rev-vdW-DF2 favours solid C after Rh(C2H4)2(acac), by 1.04 eV an atom. The model keeps such atoms on top, for another dose to remove, so a real film may be less pure, or that solid. The precursor's carbon has no sink in the model's main runs, so any that stays shuts the face, and limits the growth by assumption. A lack of deposition by the precursor alone, or a window's upper end, is therefore no sign that it's stable. Only bare C atoms and chains become graphite, so any other fragments can jam the face, and delay that by over 100 K.", "rev-vdW-DF2": 498.0, "r²SCAN+rVV10": 548.0, "optB88-vdW": 498.0}, {"member": "Rh(C2H4)2Cp", "note": "None up to 923 K in RPBE. With shared crowding, 773 K. The cycles already deposit from 623 K in optB88-vdW (solid C), and only the favouring of that solid keeps this from counting. How much of it would form wasn't calculated. At 375 °C rev-vdW-DF2 favours solid C after Rh(C2H4)2Cp, by 0.81 eV an atom. The model keeps such atoms on top, for another dose to remove, so a real film may be less pure, or that solid. The precursor's carbon has no sink in the model's main runs, so any that stays shuts the face, and limits the growth by assumption. A lack of deposition by the precursor alone, or a window's upper end, is therefore no sign that it's stable. In the other limit, if its carbon can also become graphite with no barrier, which may be too easy, the precursor alone first goes on depositing at 350 °C in rev-vdW-DF2. Only bare C atoms and chains become graphite, so any other fragments can jam the face, and delay that by over 100 K. At 350 °C in optB88-vdW the cycles don't settle, but swing, and their mean is given. Such swings need the model's uniform layer, and may not be real.", "rev-vdW-DF2": 623.0, "r²SCAN+rVV10": 648.0, "optB88-vdW": 648.0}, {"member": "Rh(CH2CHCH2)(CO)2", "note": "None up to 923 K in r²SCAN+rVV10, optB88-vdW and RPBE. With shared crowding, none. The cycles already deposit from 498 K in rev-vdW-DF2 (solid C), 498 K in r²SCAN+rVV10 (solid C), 473 K in optB88-vdW (solid C) and 473 K in RPBE (solid C), and only the favouring of that solid keeps this from counting. How much of it would form wasn't calculated. At 250 °C rev-vdW-DF2 favours solid C after Rh(CH2CHCH2)(CO)2, by 1.20 eV an atom. The model keeps such atoms on top, for another dose to remove, so a real film may be less pure, or that solid. The precursor's carbon has no sink in the model's main runs, so any that stays shuts the face, and limits the growth by assumption. A lack of deposition by the precursor alone, or a window's upper end, is therefore no sign that it's stable. In the other limit, if its carbon can also become graphite with no barrier, which may be too easy, the precursor alone first goes on depositing at 200 °C in rev-vdW-DF2. Only bare C atoms and chains become graphite, so any other fragments can jam the face, and delay that by over 100 K. Growth counts as self-limited at 250 °C in rev-vdW-DF2, though it's unlimited at a lower temperature. Only thresholds tell the two apart, so it may still rise in step with the dose.", "rev-vdW-DF2": 523.0}, {"member": "Rh(CH2CHCH2)3", "note": "With shared crowding, 548 K. The cycles already deposit from 548 K in r²SCAN+rVV10 (solid C), 498 K in optB88-vdW (solid C) and 548 K in RPBE (solid C), and only the favouring of that solid keeps this from counting. How much of it would form wasn't calculated. At 325 °C rev-vdW-DF2 favours solid C after Rh(CH2CHCH2)3, by 1.16 eV an atom. The model keeps such atoms on top, for another dose to remove, so a real film may be less pure, or that solid. As the precursor lands, a ligand already lets go of much of its hold on the metal, so its binding includes that, and its first barriers aren't those of the whole molecule. Whether a search finds such a form is partly chance, and can make similar precursors' binding differ by over 2 eV. The precursor's carbon has no sink in the model's main runs, so any that stays shuts the face, and limits the growth by assumption. A lack of deposition by the precursor alone, or a window's upper end, is therefore no sign that it's stable. In the other limit, if its carbon can also become graphite with no barrier, which may be too easy, the precursor alone first goes on depositing at 175 °C in rev-vdW-DF2. Only bare C atoms and chains become graphite, so any other fragments can jam the face, and delay that by over 100 K.", "rev-vdW-DF2": 523.0, "r²SCAN+rVV10": 573.0, "optB88-vdW": 523.0, "RPBE": 573.0}, {"member": "Rh(CH2CHCHCH2)Cp", "note": "With shared crowding, 798 K. The cycles already deposit from 623 K in optB88-vdW (solid C) and 623 K in RPBE (solid C), and only the favouring of that solid keeps this from counting. How much of it would form wasn't calculated. At 375 °C rev-vdW-DF2 favours solid C after Rh(CH2CHCHCH2)Cp, by 0.99 eV an atom. The model keeps such atoms on top, for another dose to remove, so a real film may be less pure, or that solid. As the precursor lands, a ligand already lets go of much of its hold on the metal, so its binding includes that, and its first barriers aren't those of the whole molecule. Whether a search finds such a form is partly chance, and can make similar precursors' binding differ by over 2 eV. The precursor's carbon has no sink in the model's main runs, so any that stays shuts the face, and limits the growth by assumption. A lack of deposition by the precursor alone, or a window's upper end, is therefore no sign that it's stable. In the other limit, if its carbon can also become graphite with no barrier, which may be too easy, the precursor alone first goes on depositing at 450 °C in rev-vdW-DF2. Only bare C atoms and chains become graphite, so any other fragments can jam the face, and delay that by over 100 K.", "rev-vdW-DF2": 623.0, "r²SCAN+rVV10": 673.0, "optB88-vdW": 648.0, "RPBE": 648.0}, {"member": "Rh(EtCp)(CO)2", "note": "None up to 923 K in RPBE. With shared crowding, none. The cycles already deposit from 598 K in rev-vdW-DF2 (solid C), 673 K in r²SCAN+rVV10 (solid C), 548 K in optB88-vdW (solid C) and 348 K in RPBE (solid C), and only the favouring of that solid keeps this from counting. How much of it would form wasn't calculated. At 400 °C rev-vdW-DF2 favours solid C after Rh(EtCp)(CO)2, by 0.95 eV an atom. The model keeps such atoms on top, for another dose to remove, so a real film may be less pure, or that solid. The precursor's carbon has no sink in the model's main runs, so any that stays shuts the face, and limits the growth by assumption. A lack of deposition by the precursor alone, or a window's upper end, is therefore no sign that it's stable. In the other limit, if its carbon can also become graphite with no barrier, which may be too easy, the precursor alone first goes on depositing at 325 °C in rev-vdW-DF2. Only bare C atoms and chains become graphite, so any other fragments can jam the face, and delay that by over 100 K. Only thresholds tell the two apart, so it may still rise in step with the dose.", "rev-vdW-DF2": 673.0, "r²SCAN+rVV10": 698.0, "optB88-vdW": 673.0}, {"member": "Rh(EtCp)(chd)", "note": "None up to 923 K in RPBE. With shared crowding, 748 K. At 375 °C rev-vdW-DF2 favours solid C after Rh(EtCp)(chd), by 0.82 eV an atom. The model keeps such atoms on top, for another dose to remove, so a real film may be less pure, or that solid. The precursor's carbon has no sink in the model's main runs, so any that stays shuts the face, and limits the growth by assumption. A lack of deposition by the precursor alone, or a window's upper end, is therefore no sign that it's stable. In the other limit, if its carbon can also become graphite with no barrier, which may be too easy, the precursor alone first goes on depositing at 325 °C in rev-vdW-DF2. Only bare C atoms and chains become graphite, so any other fragments can jam the face, and delay that by over 100 K.", "rev-vdW-DF2": 623.0, "r²SCAN+rVV10": 648.0, "optB88-vdW": 598.0}, {"member": "Rh(EtCp)(cod)", "note": "None up to 923 K in RPBE. With shared crowding, 773 K. The cycles already deposit from 598 K in rev-vdW-DF2 (solid C) and 598 K in optB88-vdW (solid C), and only the favouring of that solid keeps this from counting. How much of it would form wasn't calculated. At 375 °C rev-vdW-DF2 favours solid C after Rh(EtCp)(cod), by 0.84 eV an atom. The model keeps such atoms on top, for another dose to remove, so a real film may be less pure, or that solid. The precursor's carbon has no sink in the model's main runs, so any that stays shuts the face, and limits the growth by assumption. A lack of deposition by the precursor alone, or a window's upper end, is therefore no sign that it's stable. In the other limit, if its carbon can also become graphite with no barrier, which may be too easy, the precursor alone first goes on depositing at 325 °C in rev-vdW-DF2. Only bare C atoms and chains become graphite, so any other fragments can jam the face, and delay that by over 100 K. At 350 °C in r²SCAN+rVV10, where no growth is given, Rh starts to deposit within 200 more cycles, though perhaps not as the pure film. A functional was run so long at one temperature at most, so growth may start late at others too. At 325 °C in rev-vdW-DF2; 300 to 325 °C in optB88-vdW the cycles don't settle, but swing, and their mean is given. Such swings need the model's uniform layer, and may not be real.", "rev-vdW-DF2": 623.0, "r²SCAN+rVV10": 648.0, "optB88-vdW": 623.0}, {"member": "Rh(Me-amd)(CO)2", "note": "None up to 923 K in rev-vdW-DF2 and optB88-vdW. The cycles already deposit from 548 K in rev-vdW-DF2 (solid C) and 548 K in optB88-vdW (solid C), and only the favouring of that solid keeps this from counting. How much of it would form wasn't calculated. At 325 to 350 °C in RPBE the deposit rises in step with the precursor's dose, though the precursor alone deposits almost nothing. That run has only the shared steps, and may crowd the precursor's own O, N or Si differently, so either result may be false. The precursor's carbon has no sink in the model's main runs, so any that stays shuts the face, and limits the growth by assumption. A lack of deposition by the precursor alone, or a window's upper end, is therefore no sign that it's stable. In the other limit, if its carbon can also become graphite with no barrier, which may be too easy, the precursor alone first goes on depositing at 275 °C in rev-vdW-DF2. Only bare C atoms and chains become graphite, so any other fragments can jam the face, and delay that by over 100 K. Only thresholds tell the two apart, so it may still rise in step with the dose.", "r²SCAN+rVV10": 573.0, "RPBE": 348.0}, {"member": "Rh(MeCp)(chd)", "note": "None up to 923 K in RPBE. With shared crowding, 798 K. The cycles already deposit from 598 K in optB88-vdW (solid C), and only the favouring of that solid keeps this from counting. How much of it would form wasn't calculated. At 375 °C rev-vdW-DF2 favours solid C after Rh(MeCp)(chd), by 0.92 eV an atom. The model keeps such atoms on top, for another dose to remove, so a real film may be less pure, or that solid. The precursor's carbon has no sink in the model's main runs, so any that stays shuts the face, and limits the growth by assumption. A lack of deposition by the precursor alone, or a window's upper end, is therefore no sign that it's stable. In the other limit, if its carbon can also become graphite with no barrier, which may be too easy, the precursor alone first goes on depositing at 375 °C in rev-vdW-DF2. Only bare C atoms and chains become graphite, so any other fragments can jam the face, and delay that by over 100 K.", "rev-vdW-DF2": 598.0, "r²SCAN+rVV10": 623.0, "optB88-vdW": 623.0}, {"member": "Rh(acac)(CO)2", "note": "None up to 923 K in optB88-vdW. With shared crowding, none. The cycles already deposit from 498 K in rev-vdW-DF2 (solid C), 523 K in r²SCAN+rVV10 (solid C), 473 K in optB88-vdW (solid C) and 498 K in RPBE (solid C), and only the favouring of that solid keeps this from counting. How much of it would form wasn't calculated. At 275 °C rev-vdW-DF2 favours solid C after Rh(acac)(CO)2, by 1.16 eV an atom. The model keeps such atoms on top, for another dose to remove, so a real film may be less pure, or that solid. The precursor's carbon has no sink in the model's main runs, so any that stays shuts the face, and limits the growth by assumption. A lack of deposition by the precursor alone, or a window's upper end, is therefore no sign that it's stable. Only bare C atoms and chains become graphite, so any other fragments can jam the face, and delay that by over 100 K.", "rev-vdW-DF2": 523.0, "r²SCAN+rVV10": 573.0, "RPBE": 548.0}, {"member": "Rh(acac)(cod)", "note": "None up to 923 K in RPBE. With shared crowding, 773 K. The cycles already deposit from 623 K in optB88-vdW (solid C), and only the favouring of that solid keeps this from counting. How much of it would form wasn't calculated. At 375 °C rev-vdW-DF2 favours solid C after Rh(acac)(cod), by 0.76 eV an atom. The model keeps such atoms on top, for another dose to remove, so a real film may be less pure, or that solid. The precursor's carbon has no sink in the model's main runs, so any that stays shuts the face, and limits the growth by assumption. A lack of deposition by the precursor alone, or a window's upper end, is therefore no sign that it's stable. In the other limit, if its carbon can also become graphite with no barrier, which may be too easy, the precursor alone first goes on depositing at 375 °C in rev-vdW-DF2. Only bare C atoms and chains become graphite, so any other fragments can jam the face, and delay that by over 100 K. At 350 to 375 °C in optB88-vdW the cycles don't settle, but swing, and their mean is given. Such swings need the model's uniform layer, and may not be real.", "rev-vdW-DF2": 598.0, "r²SCAN+rVV10": 648.0, "optB88-vdW": 648.0}, {"member": "Rh(acac)3", "note": "None up to 923 K in RPBE. With shared crowding, 673 K. The cycles already deposit from 473 K in optB88-vdW (solid C), and only the favouring of that solid keeps this from counting. How much of it would form wasn't calculated. At 325 °C rev-vdW-DF2 favours solid C after Rh(acac)3, by 0.88 eV an atom. The model keeps such atoms on top, for another dose to remove, so a real film may be less pure, or that solid. The precursor's carbon has no sink in the model's main runs, so any that stays shuts the face, and limits the growth by assumption. A lack of deposition by the precursor alone, or a window's upper end, is therefore no sign that it's stable. In the other limit, if its carbon can also become graphite with no barrier, which may be too easy, the precursor alone first goes on depositing at 225 °C in rev-vdW-DF2. Only bare C atoms and chains become graphite, so any other fragments can jam the face, and delay that by over 100 K.", "rev-vdW-DF2": 498.0, "r²SCAN+rVV10": 523.0, "optB88-vdW": 498.0}, {"member": "Rh(cod)Cp", "note": "None up to 923 K in RPBE. With shared crowding, 773 K. The cycles already deposit from 598 K in rev-vdW-DF2 (solid C), 623 K in r²SCAN+rVV10 (solid C) and 623 K in optB88-vdW (solid C), and only the favouring of that solid keeps this from counting. How much of it would form wasn't calculated. At 400 °C rev-vdW-DF2 favours solid C after Rh(cod)Cp, by 0.82 eV an atom. The model keeps such atoms on top, for another dose to remove, so a real film may be less pure, or that solid. The precursor's carbon has no sink in the model's main runs, so any that stays shuts the face, and limits the growth by assumption. A lack of deposition by the precursor alone, or a window's upper end, is therefore no sign that it's stable. In the other limit, if its carbon can also become graphite with no barrier, which may be too easy, the precursor alone first goes on depositing at 375 °C in rev-vdW-DF2. Only bare C atoms and chains become graphite, so any other fragments can jam the face, and delay that by over 100 K. At 300 to 350 °C in rev-vdW-DF2; 350 to 375 °C in r²SCAN+rVV10; 325 to 375 °C in optB88-vdW the cycles don't settle, but swing, and their mean is given. Such swings need the model's uniform layer, and may not be real.", "rev-vdW-DF2": 648.0, "r²SCAN+rVV10": 648.0, "optB88-vdW": 648.0}, {"member": "Rh(hfac)(CO)2", "note": "With shared crowding, 723 K. The cycles already deposit from 448 K in rev-vdW-DF2 (solid C), 548 K in r²SCAN+rVV10 (solid C) and 448 K in optB88-vdW (solid C), and only the favouring of that solid keeps this from counting. How much of it would form wasn't calculated. At 350 °C rev-vdW-DF2 favours solid RhF3 after Rh(hfac)(CO)2, by 0.03 eV an atom. The model keeps such atoms on top, for another dose to remove, so a real film may be less pure, or that solid. The precursor's carbon has no sink in the model's main runs, so any that stays shuts the face, and limits the growth by assumption. A lack of deposition by the precursor alone, or a window's upper end, is therefore no sign that it's stable. In the other limit, if its carbon can also become graphite with no barrier, which may be too easy, the precursor alone still stops up to 650 °C in rev-vdW-DF2. Other residues, or fragments that don't reach bare C, can still shut the face, so that is no sign of stability either. At 325 °C in RPBE the cycles don't settle, but swing, and their mean is given. Such swings need the model's uniform layer, and may not be real.", "rev-vdW-DF2": 573.0, "r²SCAN+rVV10": 598.0, "optB88-vdW": 573.0, "RPBE": 598.0}, {"member": "RhCl3", "note": "With shared crowding, 498 K. In rev-vdW-DF2, if it is as volatile as RhI3, RhCl3's dose is over 10,000 times its vapour pressure at 50 to 575 °C, so it would probably just condense there. The model doesn't let it, so any growth there may be false.", "rev-vdW-DF2": 448.0, "r²SCAN+rVV10": 473.0, "optB88-vdW": 473.0, "RPBE": 423.0}, {"member": "RhCp(CO)2", "note": "With shared crowding, 798 K. The cycles already deposit from 673 K in rev-vdW-DF2 (solid C), 673 K in optB88-vdW (solid C) and 598 K in RPBE (solid C), and only the favouring of that solid keeps this from counting. How much of it would form wasn't calculated. The precursor's carbon has no sink in the model's main runs, so any that stays shuts the face, and limits the growth by assumption. A lack of deposition by the precursor alone, or a window's upper end, is therefore no sign that it's stable. In the other limit, if its carbon can also become graphite with no barrier, which may be too easy, the precursor alone first goes on depositing at 400 °C in rev-vdW-DF2. Only bare C atoms and chains become graphite, so any other fragments can jam the face, and delay that by over 100 K. At 400 °C in r²SCAN+rVV10, where no growth is given, Rh starts to deposit within 200 more cycles, though perhaps not as the pure film. A functional was run so long at one temperature at most, so growth may start late at others too. At 400 °C in rev-vdW-DF2; 400 °C in optB88-vdW the cycles don't settle, but swing, and their mean is given. Such swings need the model's uniform layer, and may not be real.", "rev-vdW-DF2": 698.0, "r²SCAN+rVV10": 698.0, "optB88-vdW": 698.0, "RPBE": 648.0}, {"member": "RhF6", "note": "With shared crowding, 723 K. The cycles already deposit from 348 K in rev-vdW-DF2 (solid RhF3) and 373 K in optB88-vdW (solid RhF3), and only the favouring of that solid keeps this from counting. How much of it would form wasn't calculated. At 300 °C rev-vdW-DF2 favours solid RhF3 after RhF6, by 0.72 eV an atom. The model keeps such atoms on top, for another dose to remove, so a real film may be less pure, or that solid. That rate is an upper bound, and the pressure can be several powers of ten off, so any etching, onset or end of growth there is unsure. At 75 °C in rev-vdW-DF2; 100 °C in optB88-vdW the cycles don't settle, but swing, and their mean is given. Such swings need the model's uniform layer, and may not be real. Up to 400 °C the film is etched as RhF5 in only some functionals (400 °C in RPBE), so that may be their error. Up to 400 °C the film is etched as RhF4 in only some functionals (350 to 375 °C in RPBE), so that may be their error. Near or below the simulated amounts of F*, DFT's layers rebuild the face or react, so their saturation is unsure, and a real face may go on reacting.", "rev-vdW-DF2": 373.0, "r²SCAN+rVV10": 398.0, "optB88-vdW": 398.0, "RPBE": 548.0}, {"member": "RhH(CO)4", "note": "Perhaps lower in rev-vdW-DF2, optB88-vdW and RPBE. The precursor's carbon has no sink in the model's main runs, so any that stays shuts the face, and limits the growth by assumption. A lack of deposition by the precursor alone, or a window's upper end, is therefore no sign that it's stable. In the other limit, if its carbon can also become graphite with no barrier, which may be too easy, the precursor alone first goes on depositing at 75 °C in rev-vdW-DF2. Only bare C atoms and chains become graphite, so any other fragments can jam the face, and delay that by over 100 K.", "rev-vdW-DF2": 323.0, "r²SCAN+rVV10": 348.0, "optB88-vdW": 323.0, "RPBE": 323.0}, {"member": "RhH(PF3)4", "note": "None up to 923 K in RPBE. Perhaps lower in rev-vdW-DF2, r²SCAN+rVV10 and optB88-vdW. With shared crowding, none. Growth counts as self-limited at 200 °C in optB88-vdW, though it's unlimited at a lower temperature. Only thresholds tell the two apart, so it may still rise in step with the dose. ", "rev-vdW-DF2": 323.0, "r²SCAN+rVV10": 323.0, "optB88-vdW": 323.0}, {"member": "[RhCl(CO)2]2", "note": "With shared crowding, 498 K. The precursor's carbon has no sink in the model's main runs, so any that stays shuts the face, and limits the growth by assumption. A lack of deposition by the precursor alone, or a window's upper end, is therefore no sign that it's stable. In the other limit, if its carbon can also become graphite with no barrier, which may be too easy, the precursor alone first goes on depositing at 250 °C in rev-vdW-DF2. Only bare C atoms and chains become graphite, so any other fragments can jam the face, and delay that by over 100 K. RhCl3 (which is assumed to be as volatile as RhI3) leaves as fast as its vapour pressure in the model allows at 475 to 650 °C in rev-vdW-DF2; 550 to 650 °C in r²SCAN+rVV10; 525 to 650 °C in optB88-vdW. That rate is an upper bound, and the pressure can be several powers of ten off, so any etching, onset or end of growth there is unsure.", "rev-vdW-DF2": 423.0, "r²SCAN+rVV10": 448.0, "optB88-vdW": 448.0, "RPBE": 423.0}, {"member": "[RhCl(PF3)2]2", "note": "With shared crowding, 523 K. RhCl3 (which is assumed to be as volatile as RhI3) leaves as fast as its vapour pressure in the model allows at 550 to 625 °C in r²SCAN+rVV10; 525 °C in optB88-vdW. That rate is an upper bound, and the pressure can be several powers of ten off, so any etching, onset or end of growth there is unsure.", "rev-vdW-DF2": 423.0, "r²SCAN+rVV10": 448.0, "optB88-vdW": 448.0, "RPBE": 548.0}], "agreement": {"all methods but RPBE": {"on_each_member's_sign": {"agree": 20, "disagree": 0}, "on_each_pair's_order": {"agree": 146, "disagree": 0, "too_close_to_tell": 44}}, "all methods": {"on_each_member's_sign": {"agree": 21, "disagree": 0}, "on_each_pair's_order": {"agree": 141, "disagree": 6, "too_close_to_tell": 53}}, "r²SCAN+rVV10 against rev-vdW-DF2": {"on_each_member's_sign": {"agree": 20, "disagree": 0}, "on_each_pair's_order": {"agree": 151, "disagree": 0, "too_close_to_tell": 39}, "mean_difference": 27.5, "mean_absolute_difference_as_percent_of_the_mean_size": 5.2, "mean_absolute_difference_in_changes_between_members_as_percent_of_their_mean_size": 12.5}, "optB88-vdW against rev-vdW-DF2": {"on_each_member's_sign": {"agree": 19, "disagree": 0}, "on_each_pair's_order": {"agree": 133, "disagree": 0, "too_close_to_tell": 38}, "mean_difference": 10.5, "mean_absolute_difference_as_percent_of_the_mean_size": 2.5, "mean_absolute_difference_in_changes_between_members_as_percent_of_their_mean_size": 13.3}, "RPBE against rev-vdW-DF2": {"on_each_member's_sign": {"agree": 10, "disagree": 0}, "on_each_pair's_order": {"agree": 32, "disagree": 2, "too_close_to_tell": 11}, "mean_difference": 35.0, "mean_absolute_difference_as_percent_of_the_mean_size": 10.1, "mean_absolute_difference_in_changes_between_members_as_percent_of_their_mean_size": 54.4}}}, {"quantity": "the lowest temperature at which the precursor by itself goes on depositing its metal, or a carbide, nitride, oxide or phosphide of it, in K", "methods_and_checks": ["Our own mean-field simulations of thermal ALD on one face of the film, every 25 °C from 50 to 650 °C, with rate constants from plane-wave DFT: rev-vdW-DF2's structures and vibrations, and each functional's single points. Doses are 10 Pa of the precursor for 2 s and 100 Pa of each co-reactant for 10 s. optB88-vdW is close kin to rev-vdW-DF2, and RPBE has no dispersion, which can give a molecule a false barrier to landing. The model has only the film's own surface and buries free carbon only where a quantity says so, so it can miss the decomposition that ends a real window. It assumes that by-products never return, so that an uphill cycle can run, that a dose of Si or B limits itself, and that just one layer of a compound film can react in a cycle, and mixes freely. It also assumes that H and a co-reactant's own species don't crowd the precursor's, though in DFT's layers they do. Many windows rest on that, so a note gives rev-vdW-DF2's value with shared crowding where it differs. Each cycle has its own list of steps, whose choice can change a carbon-bearing precursor's growth hundreds of times, and decide whether there is any. A full layer can jam, since a step's products need their whole size in it, which can give a false lack of growth. Growth can be very sensitive to those sizes: making one residue 7% smaller cut one cycle's a hundredfold, and giving fragments that differ only in H their own sizes, in place of one, moved some onsets by over 200 K, in several functionals alike. Growth counts as the film's where it's near its composition, the precursor doesn't go on depositing with its residues, and no one foreign solid stays favoured, with over one atom a nm² of its foreign elements on the face, through all the doses (in unlimited growth, the precursor's) of the last cycle, or of most of the last ones where they swing. One usually is after some dose, so a real film may be impure. Growth doesn't count as self-limited where a longer dose of the precursor, or of a co-reactant with Al or Zn, was found to raise the deposit steeply, to several layers. All four functionals put every checked deposition from a halide, a carbonyl or RuO4 too far uphill, by about half of its enthalpy's mean size, so a lack of growth, or etching, may be false even where they agree. This model missed our pass mark against published processes (70% of each outcome right, and temperatures within 50 K, better than guessing their median and 75% in order). So did an earlier version, whose cases guided its changes. It ran at its own doses, on flat faces, and is fitted to no case, but wasn't built blind to any. Growth counted, self-limited or not, at any temperature that the paper tried, unless one foreign solid stayed favoured. The figures are rev-vdW-DF2's. Its new cases are too few for a pass. Of 6 processes that grew the metal, it grew it in 3, but all of those are just old cases with one more dose. In 6 that grew an oxide or a nitride, it grew no metal, but nothing else either. For 7 precursors, its temperatures of decomposition were a mean 219 K from the published ones (42% of the absolute temperature; +162 K with its sign), or 120 K (23%; +40 K) if their carbon can become graphite, against 85 K for guessing their median. Many of the published ones are only upper bounds, and one is disputed. On the old cases, which are no test of the changes, it grew the metal in 19 of the 24 that did (RPBE in 4, and rev-vdW-DF2 in 2 if every adsorbate crowds every other), and wrongly in 3 of the 11 that didn't. It was off by 78 K (16%; +58 K) in 18 lowest reported temperatures of growth, against 47 K for guessing, and by 267 K (50%; +255 K) in 8 of decomposition, or 126 K (24%; +37 K) with graphite, against 86 K. Temperatures outside 50 to 650 °C count as those ends, and without graphite 9 of the 15 precursors didn't decompose below 650 °C. Most of the processes that grew the metal burn the ligands of Ru, Rh or Ir, and none confirms the model's growth from a chloride, or of a silicide or an aluminide. The model also missed our pass mark on published processes for Co, Cu, Ni, Pt, W and four nitrides, with no silicide or aluminide among them. They were listed beforehand, but the model was then changed after runs on closely related cycles, and a few weren't calculated. In rev-vdW-DF2 it grew the metal in 13 of 15 that did (7 if every adsorbate crowds every other, and 4 in RPBE), though two of those were only a Cu precursor's own decomposition. The count stayed at 13 until more of nitrogen's steps were added, which made it 14, but that came after these results had been seen, so the gain is no test. It grew the metal in just 2 of 12 more that had been set aside as poorer tests. It grew a conducting nitride in 2 of 10 that did, and only from 450 °C. Of 28 that gave an oxide, another nitride or nothing, it wrongly grew the conductor in 11 (4 with that crowding), and nothing in 14. With O₂ or O₃ as the only co-reactant, all 12 processes of Co, Cu, Ni and W really gave oxides, but it gave the metal in 7. It was off by a mean 122 K (23% of the absolute temperature; +89 K with its sign) in 11 lowest reported temperatures of growth, most of all on the nitrides, against 79 K for guessing their median. In 11 temperatures of decomposition, many only bounds and none on Cu or Ni, it was off by 264 K (51%; +264 K), or 135 K (26%; +84 K) with graphite, against 66 K. Those figures count as 650 °C the 2 that didn't grow below that, and the 7 that didn't decompose (1 with graphite)."], "members": [{"member": "Rh(C2H4)2(acac)", "note": "No temperature can be given in rev-vdW-DF2, r²SCAN+rVV10, optB88-vdW and RPBE. The precursor's carbon has no sink in the model's main runs, so any that stays shuts the face, and limits the growth by assumption. A lack of deposition by the precursor alone, or a window's upper end, is therefore no sign that it's stable. Only bare C atoms and chains become graphite, so any other fragments can jam the face, and delay that by over 100 K."}, {"member": "Rh(C2H4)2Cp", "note": "No temperature can be given in rev-vdW-DF2, r²SCAN+rVV10, optB88-vdW and RPBE. The precursor's carbon has no sink in the model's main runs, so any that stays shuts the face, and limits the growth by assumption. A lack of deposition by the precursor alone, or a window's upper end, is therefore no sign that it's stable. In the other limit, if its carbon can also become graphite with no barrier, which may be too easy, the precursor alone first goes on depositing at 350 °C in rev-vdW-DF2. Only bare C atoms and chains become graphite, so any other fragments can jam the face, and delay that by over 100 K."}, {"member": "Rh(CH2CHCH2)(CO)2", "note": "With shared crowding, 473 K. The precursor's carbon has no sink in the model's main runs, so any that stays shuts the face, and limits the growth by assumption. A lack of deposition by the precursor alone, or a window's upper end, is therefore no sign that it's stable. In the other limit, if its carbon can also become graphite with no barrier, which may be too easy, the precursor alone first goes on depositing at 200 °C in rev-vdW-DF2. Only bare C atoms and chains become graphite, so any other fragments can jam the face, and delay that by over 100 K.", "rev-vdW-DF2": 498.0, "r²SCAN+rVV10": 498.0, "optB88-vdW": 473.0, "RPBE": 473.0}, {"member": "Rh(CH2CHCH2)3", "note": "No temperature can be given in RPBE. With shared crowding, 698 K. As the precursor lands, a ligand already lets go of much of its hold on the metal, so its binding includes that, and its first barriers aren't those of the whole molecule. Whether a search finds such a form is partly chance, and can make similar precursors' binding differ by over 2 eV. The precursor's carbon has no sink in the model's main runs, so any that stays shuts the face, and limits the growth by assumption. A lack of deposition by the precursor alone, or a window's upper end, is therefore no sign that it's stable. In the other limit, if its carbon can also become graphite with no barrier, which may be too easy, the precursor alone first goes on depositing at 175 °C in rev-vdW-DF2. Only bare C atoms and chains become graphite, so any other fragments can jam the face, and delay that by over 100 K.", "rev-vdW-DF2": 673.0, "r²SCAN+rVV10": 698.0, "optB88-vdW": 573.0}, {"member": "Rh(CH2CHCHCH2)Cp", "note": "No temperature can be given in RPBE. As the precursor lands, a ligand already lets go of much of its hold on the metal, so its binding includes that, and its first barriers aren't those of the whole molecule. Whether a search finds such a form is partly chance, and can make similar precursors' binding differ by over 2 eV. The precursor's carbon has no sink in the model's main runs, so any that stays shuts the face, and limits the growth by assumption. A lack of deposition by the precursor alone, or a window's upper end, is therefore no sign that it's stable. In the other limit, if its carbon can also become graphite with no barrier, which may be too easy, the precursor alone first goes on depositing at 450 °C in rev-vdW-DF2. Only bare C atoms and chains become graphite, so any other fragments can jam the face, and delay that by over 100 K.", "rev-vdW-DF2": 823.0, "r²SCAN+rVV10": 848.0, "optB88-vdW": 798.0}, {"member": "Rh(EtCp)(CO)2", "note": "With shared crowding, 673 K. The precursor's carbon has no sink in the model's main runs, so any that stays shuts the face, and limits the growth by assumption. A lack of deposition by the precursor alone, or a window's upper end, is therefore no sign that it's stable. In the other limit, if its carbon can also become graphite with no barrier, which may be too easy, the precursor alone first goes on depositing at 325 °C in rev-vdW-DF2. Only bare C atoms and chains become graphite, so any other fragments can jam the face, and delay that by over 100 K.", "rev-vdW-DF2": 773.0, "r²SCAN+rVV10": 823.0, "optB88-vdW": 673.0, "RPBE": 348.0}, {"member": "Rh(EtCp)(chd)", "note": "No temperature can be given in rev-vdW-DF2, r²SCAN+rVV10, optB88-vdW and RPBE. The precursor's carbon has no sink in the model's main runs, so any that stays shuts the face, and limits the growth by assumption. A lack of deposition by the precursor alone, or a window's upper end, is therefore no sign that it's stable. In the other limit, if its carbon can also become graphite with no barrier, which may be too easy, the precursor alone first goes on depositing at 325 °C in rev-vdW-DF2. Only bare C atoms and chains become graphite, so any other fragments can jam the face, and delay that by over 100 K."}, {"member": "Rh(EtCp)(cod)", "note": "No temperature can be given in rev-vdW-DF2, r²SCAN+rVV10, optB88-vdW and RPBE. The precursor's carbon has no sink in the model's main runs, so any that stays shuts the face, and limits the growth by assumption. A lack of deposition by the precursor alone, or a window's upper end, is therefore no sign that it's stable. In the other limit, if its carbon can also become graphite with no barrier, which may be too easy, the precursor alone first goes on depositing at 325 °C in rev-vdW-DF2. Only bare C atoms and chains become graphite, so any other fragments can jam the face, and delay that by over 100 K."}, {"member": "Rh(Me-amd)(CO)2", "note": "At 325 to 350 °C in RPBE the deposit rises in step with the precursor's dose, though the precursor alone deposits almost nothing. That run has only the shared steps, and may crowd the precursor's own O, N or Si differently, so either result may be false. The precursor's carbon has no sink in the model's main runs, so any that stays shuts the face, and limits the growth by assumption. A lack of deposition by the precursor alone, or a window's upper end, is therefore no sign that it's stable. In the other limit, if its carbon can also become graphite with no barrier, which may be too easy, the precursor alone first goes on depositing at 275 °C in rev-vdW-DF2. Only bare C atoms and chains become graphite, so any other fragments can jam the face, and delay that by over 100 K.", "rev-vdW-DF2": 548.0, "r²SCAN+rVV10": 573.0, "optB88-vdW": 548.0, "RPBE": 373.0}, {"member": "Rh(MeCp)(chd)", "note": "No temperature can be given in rev-vdW-DF2, r²SCAN+rVV10 and RPBE. The precursor's carbon has no sink in the model's main runs, so any that stays shuts the face, and limits the growth by assumption. A lack of deposition by the precursor alone, or a window's upper end, is therefore no sign that it's stable. In the other limit, if its carbon can also become graphite with no barrier, which may be too easy, the precursor alone first goes on depositing at 375 °C in rev-vdW-DF2. Only bare C atoms and chains become graphite, so any other fragments can jam the face, and delay that by over 100 K.", "optB88-vdW": 848.0}, {"member": "Rh(acac)(CO)2", "note": "No temperature can be given in RPBE. The precursor's carbon has no sink in the model's main runs, so any that stays shuts the face, and limits the growth by assumption. A lack of deposition by the precursor alone, or a window's upper end, is therefore no sign that it's stable. Only bare C atoms and chains become graphite, so any other fragments can jam the face, and delay that by over 100 K.", "rev-vdW-DF2": 523.0, "r²SCAN+rVV10": 548.0, "optB88-vdW": 473.0}, {"member": "Rh(acac)(cod)", "note": "No temperature can be given in rev-vdW-DF2, r²SCAN+rVV10, optB88-vdW and RPBE. The precursor's carbon has no sink in the model's main runs, so any that stays shuts the face, and limits the growth by assumption. A lack of deposition by the precursor alone, or a window's upper end, is therefore no sign that it's stable. In the other limit, if its carbon can also become graphite with no barrier, which may be too easy, the precursor alone first goes on depositing at 375 °C in rev-vdW-DF2. Only bare C atoms and chains become graphite, so any other fragments can jam the face, and delay that by over 100 K."}, {"member": "Rh(acac)3", "note": "No temperature can be given in rev-vdW-DF2, r²SCAN+rVV10, optB88-vdW and RPBE. The precursor's carbon has no sink in the model's main runs, so any that stays shuts the face, and limits the growth by assumption. A lack of deposition by the precursor alone, or a window's upper end, is therefore no sign that it's stable. In the other limit, if its carbon can also become graphite with no barrier, which may be too easy, the precursor alone first goes on depositing at 225 °C in rev-vdW-DF2. Only bare C atoms and chains become graphite, so any other fragments can jam the face, and delay that by over 100 K."}, {"member": "Rh(cod)Cp", "note": "No temperature can be given in rev-vdW-DF2, r²SCAN+rVV10, optB88-vdW and RPBE. The precursor's carbon has no sink in the model's main runs, so any that stays shuts the face, and limits the growth by assumption. A lack of deposition by the precursor alone, or a window's upper end, is therefore no sign that it's stable. In the other limit, if its carbon can also become graphite with no barrier, which may be too easy, the precursor alone first goes on depositing at 375 °C in rev-vdW-DF2. Only bare C atoms and chains become graphite, so any other fragments can jam the face, and delay that by over 100 K."}, {"member": "Rh(hfac)(CO)2", "note": "No temperature can be given in rev-vdW-DF2, r²SCAN+rVV10, optB88-vdW and RPBE. The precursor's carbon has no sink in the model's main runs, so any that stays shuts the face, and limits the growth by assumption. A lack of deposition by the precursor alone, or a window's upper end, is therefore no sign that it's stable. In the other limit, if its carbon can also become graphite with no barrier, which may be too easy, the precursor alone still stops up to 650 °C in rev-vdW-DF2. Other residues, or fragments that don't reach bare C, can still shut the face, so that is no sign of stability either."}, {"member": "RhCl3", "note": "In rev-vdW-DF2, if it is as volatile as RhI3, RhCl3's dose is over 10,000 times its vapour pressure at 50 to 575 °C, so it would probably just condense there. The model doesn't let it, so any growth there may be false.", "rev-vdW-DF2": 523.0, "r²SCAN+rVV10": 573.0, "optB88-vdW": 523.0, "RPBE": 423.0}, {"member": "RhCp(CO)2", "note": "No temperature can be given in rev-vdW-DF2, r²SCAN+rVV10, optB88-vdW and RPBE. The precursor's carbon has no sink in the model's main runs, so any that stays shuts the face, and limits the growth by assumption. A lack of deposition by the precursor alone, or a window's upper end, is therefore no sign that it's stable. In the other limit, if its carbon can also become graphite with no barrier, which may be too easy, the precursor alone first goes on depositing at 400 °C in rev-vdW-DF2. Only bare C atoms and chains become graphite, so any other fragments can jam the face, and delay that by over 100 K."}, {"member": "RhF6", "note": "None up to 923 K in rev-vdW-DF2, r²SCAN+rVV10, optB88-vdW and RPBE. That rate is an upper bound, and the pressure can be several powers of ten off, so any etching, onset or end of growth there is unsure. Near or below the simulated amounts of F*, DFT's layers rebuild the face or react, so their saturation is unsure, and a real face may go on reacting."}, {"member": "RhH(CO)4", "note": "Perhaps lower in optB88-vdW and RPBE. The precursor's carbon has no sink in the model's main runs, so any that stays shuts the face, and limits the growth by assumption. A lack of deposition by the precursor alone, or a window's upper end, is therefore no sign that it's stable. In the other limit, if its carbon can also become graphite with no barrier, which may be too easy, the precursor alone first goes on depositing at 75 °C in rev-vdW-DF2. Only bare C atoms and chains become graphite, so any other fragments can jam the face, and delay that by over 100 K.", "rev-vdW-DF2": 348.0, "r²SCAN+rVV10": 373.0, "optB88-vdW": 323.0, "RPBE": 323.0}, {"member": "RhH(PF3)4", "note": "None up to 923 K in RPBE. Perhaps lower in rev-vdW-DF2, r²SCAN+rVV10 and optB88-vdW.", "rev-vdW-DF2": 323.0, "r²SCAN+rVV10": 323.0, "optB88-vdW": 323.0}, {"member": "[RhCl(CO)2]2", "note": "The precursor's carbon has no sink in the model's main runs, so any that stays shuts the face, and limits the growth by assumption. A lack of deposition by the precursor alone, or a window's upper end, is therefore no sign that it's stable. In the other limit, if its carbon can also become graphite with no barrier, which may be too easy, the precursor alone first goes on depositing at 250 °C in rev-vdW-DF2. Only bare C atoms and chains become graphite, so any other fragments can jam the face, and delay that by over 100 K. RhCl3 (which is assumed to be as volatile as RhI3) leaves as fast as its vapour pressure in the model allows at 475 to 650 °C in rev-vdW-DF2; 550 to 650 °C in r²SCAN+rVV10; 525 to 650 °C in optB88-vdW. That rate is an upper bound, and the pressure can be several powers of ten off, so any etching, onset or end of growth there is unsure.", "rev-vdW-DF2": 523.0, "r²SCAN+rVV10": 573.0, "optB88-vdW": 523.0, "RPBE": 423.0}, {"member": "[RhCl(PF3)2]2", "note": "RhCl3 (which is assumed to be as volatile as RhI3) leaves as fast as its vapour pressure in the model allows at 550 to 625 °C in r²SCAN+rVV10; 525 °C in optB88-vdW. That rate is an upper bound, and the pressure can be several powers of ten off, so any etching, onset or end of growth there is unsure.", "rev-vdW-DF2": 648.0, "r²SCAN+rVV10": 698.0, "optB88-vdW": 623.0, "RPBE": 548.0}], "agreement": {"all methods but RPBE": {"on_each_member's_sign": {"agree": 11, "disagree": 0}, "on_each_pair's_order": {"agree": 42, "disagree": 0, "too_close_to_tell": 13}}, "all methods": {"on_each_member's_sign": {"agree": 11, "disagree": 0}, "on_each_pair's_order": {"agree": 35, "disagree": 7, "too_close_to_tell": 13}}, "rev-vdW-DF2 against optB88-vdW": {"on_each_member's_sign": {"agree": 11, "disagree": 0}, "on_each_pair's_order": {"agree": 43, "disagree": 0, "too_close_to_tell": 12}, "mean_difference": 31.8, "mean_absolute_difference_as_percent_of_the_mean_size": 6.0, "mean_absolute_difference_in_changes_between_members_as_percent_of_their_mean_size": 24.7}, "r²SCAN+rVV10 against optB88-vdW": {"on_each_member's_sign": {"agree": 11, "disagree": 0}, "on_each_pair's_order": {"agree": 44, "disagree": 0, "too_close_to_tell": 11}, "mean_difference": 61.4, "mean_absolute_difference_as_percent_of_the_mean_size": 11.5, "mean_absolute_difference_in_changes_between_members_as_percent_of_their_mean_size": 30.3}, "RPBE against optB88-vdW": {"on_each_member's_sign": {"agree": 7, "disagree": 0}, "on_each_pair's_order": {"agree": 9, "disagree": 7, "too_close_to_tell": 5}, "mean_difference": -111.0, "mean_absolute_difference_as_percent_of_the_mean_size": 21.0, "mean_absolute_difference_in_changes_between_members_as_percent_of_their_mean_size": 98.2}}}, {"quantity": "the lowest temperature at which one dose of the precursor by itself leaves a C atom a nm² in broken ligands, in K", "methods_and_checks": ["Our own mean-field simulations of thermal ALD on one face of the film, every 25 °C from 50 to 650 °C, with rate constants from plane-wave DFT: rev-vdW-DF2's structures and vibrations, and each functional's single points. Doses are 10 Pa of the precursor for 2 s and 100 Pa of each co-reactant for 10 s. optB88-vdW is close kin to rev-vdW-DF2, and RPBE has no dispersion, which can give a molecule a false barrier to landing. The model has only the film's own surface and buries free carbon only where a quantity says so, so it can miss the decomposition that ends a real window. It assumes that by-products never return, so that an uphill cycle can run, that a dose of Si or B limits itself, and that just one layer of a compound film can react in a cycle, and mixes freely. It also assumes that H and a co-reactant's own species don't crowd the precursor's, though in DFT's layers they do. Many windows rest on that, so a note gives rev-vdW-DF2's value with shared crowding where it differs. Each cycle has its own list of steps, whose choice can change a carbon-bearing precursor's growth hundreds of times, and decide whether there is any. A full layer can jam, since a step's products need their whole size in it, which can give a false lack of growth. Growth can be very sensitive to those sizes: making one residue 7% smaller cut one cycle's a hundredfold, and giving fragments that differ only in H their own sizes, in place of one, moved some onsets by over 200 K, in several functionals alike. Growth counts as the film's where it's near its composition, the precursor doesn't go on depositing with its residues, and no one foreign solid stays favoured, with over one atom a nm² of its foreign elements on the face, through all the doses (in unlimited growth, the precursor's) of the last cycle, or of most of the last ones where they swing. One usually is after some dose, so a real film may be impure. Growth doesn't count as self-limited where a longer dose of the precursor, or of a co-reactant with Al or Zn, was found to raise the deposit steeply, to several layers. All four functionals put every checked deposition from a halide, a carbonyl or RuO4 too far uphill, by about half of its enthalpy's mean size, so a lack of growth, or etching, may be false even where they agree. This model missed our pass mark against published processes (70% of each outcome right, and temperatures within 50 K, better than guessing their median and 75% in order). So did an earlier version, whose cases guided its changes. It ran at its own doses, on flat faces, and is fitted to no case, but wasn't built blind to any. Growth counted, self-limited or not, at any temperature that the paper tried, unless one foreign solid stayed favoured. The figures are rev-vdW-DF2's. Its new cases are too few for a pass. Of 6 processes that grew the metal, it grew it in 3, but all of those are just old cases with one more dose. In 6 that grew an oxide or a nitride, it grew no metal, but nothing else either. For 7 precursors, its temperatures of decomposition were a mean 219 K from the published ones (42% of the absolute temperature; +162 K with its sign), or 120 K (23%; +40 K) if their carbon can become graphite, against 85 K for guessing their median. Many of the published ones are only upper bounds, and one is disputed. On the old cases, which are no test of the changes, it grew the metal in 19 of the 24 that did (RPBE in 4, and rev-vdW-DF2 in 2 if every adsorbate crowds every other), and wrongly in 3 of the 11 that didn't. It was off by 78 K (16%; +58 K) in 18 lowest reported temperatures of growth, against 47 K for guessing, and by 267 K (50%; +255 K) in 8 of decomposition, or 126 K (24%; +37 K) with graphite, against 86 K. Temperatures outside 50 to 650 °C count as those ends, and without graphite 9 of the 15 precursors didn't decompose below 650 °C. Most of the processes that grew the metal burn the ligands of Ru, Rh or Ir, and none confirms the model's growth from a chloride, or of a silicide or an aluminide. The model also missed our pass mark on published processes for Co, Cu, Ni, Pt, W and four nitrides, with no silicide or aluminide among them. They were listed beforehand, but the model was then changed after runs on closely related cycles, and a few weren't calculated. In rev-vdW-DF2 it grew the metal in 13 of 15 that did (7 if every adsorbate crowds every other, and 4 in RPBE), though two of those were only a Cu precursor's own decomposition. The count stayed at 13 until more of nitrogen's steps were added, which made it 14, but that came after these results had been seen, so the gain is no test. It grew the metal in just 2 of 12 more that had been set aside as poorer tests. It grew a conducting nitride in 2 of 10 that did, and only from 450 °C. Of 28 that gave an oxide, another nitride or nothing, it wrongly grew the conductor in 11 (4 with that crowding), and nothing in 14. With O₂ or O₃ as the only co-reactant, all 12 processes of Co, Cu, Ni and W really gave oxides, but it gave the metal in 7. It was off by a mean 122 K (23% of the absolute temperature; +89 K with its sign) in 11 lowest reported temperatures of growth, most of all on the nitrides, against 79 K for guessing their median. In 11 temperatures of decomposition, many only bounds and none on Cu or Ni, it was off by 264 K (51%; +264 K), or 135 K (26%; +84 K) with graphite, against 66 K. Those figures count as 650 °C the 2 that didn't grow below that, and the 7 that didn't decompose (1 with graphite)."], "members": [{"member": "Rh(C2H4)2(acac)", "note": "None up to 923 K in RPBE. Perhaps lower in rev-vdW-DF2, r²SCAN+rVV10 and optB88-vdW. The precursor's carbon has no sink in the model's main runs, so any that stays shuts the face, and limits the growth by assumption. A lack of deposition by the precursor alone, or a window's upper end, is therefore no sign that it's stable. Only bare C atoms and chains become graphite, so any other fragments can jam the face, and delay that by over 100 K.", "rev-vdW-DF2": 323.0, "r²SCAN+rVV10": 323.0, "optB88-vdW": 323.0}, {"member": "Rh(C2H4)2Cp", "note": "None up to 923 K in RPBE. Perhaps lower in rev-vdW-DF2, r²SCAN+rVV10 and optB88-vdW. The precursor's carbon has no sink in the model's main runs, so any that stays shuts the face, and limits the growth by assumption. A lack of deposition by the precursor alone, or a window's upper end, is therefore no sign that it's stable. In the other limit, if its carbon can also become graphite with no barrier, which may be too easy, the precursor alone first goes on depositing at 350 °C in rev-vdW-DF2. Only bare C atoms and chains become graphite, so any other fragments can jam the face, and delay that by over 100 K.", "rev-vdW-DF2": 323.0, "r²SCAN+rVV10": 323.0, "optB88-vdW": 323.0}, {"member": "Rh(CH2CHCH2)(CO)2", "note": "Perhaps lower in rev-vdW-DF2, r²SCAN+rVV10, optB88-vdW and RPBE. The precursor's carbon has no sink in the model's main runs, so any that stays shuts the face, and limits the growth by assumption. A lack of deposition by the precursor alone, or a window's upper end, is therefore no sign that it's stable. In the other limit, if its carbon can also become graphite with no barrier, which may be too easy, the precursor alone first goes on depositing at 200 °C in rev-vdW-DF2. Only bare C atoms and chains become graphite, so any other fragments can jam the face, and delay that by over 100 K.", "rev-vdW-DF2": 323.0, "r²SCAN+rVV10": 323.0, "optB88-vdW": 323.0, "RPBE": 323.0}, {"member": "Rh(CH2CHCH2)3", "note": "Perhaps lower in rev-vdW-DF2, r²SCAN+rVV10, optB88-vdW and RPBE. As the precursor lands, a ligand already lets go of much of its hold on the metal, so its binding includes that, and its first barriers aren't those of the whole molecule. Whether a search finds such a form is partly chance, and can make similar precursors' binding differ by over 2 eV. The precursor's carbon has no sink in the model's main runs, so any that stays shuts the face, and limits the growth by assumption. A lack of deposition by the precursor alone, or a window's upper end, is therefore no sign that it's stable. In the other limit, if its carbon can also become graphite with no barrier, which may be too easy, the precursor alone first goes on depositing at 175 °C in rev-vdW-DF2. Only bare C atoms and chains become graphite, so any other fragments can jam the face, and delay that by over 100 K.", "rev-vdW-DF2": 323.0, "r²SCAN+rVV10": 323.0, "optB88-vdW": 323.0, "RPBE": 323.0}, {"member": "Rh(CH2CHCHCH2)Cp", "note": "Perhaps lower in rev-vdW-DF2, r²SCAN+rVV10, optB88-vdW and RPBE. As the precursor lands, a ligand already lets go of much of its hold on the metal, so its binding includes that, and its first barriers aren't those of the whole molecule. Whether a search finds such a form is partly chance, and can make similar precursors' binding differ by over 2 eV. The precursor's carbon has no sink in the model's main runs, so any that stays shuts the face, and limits the growth by assumption. A lack of deposition by the precursor alone, or a window's upper end, is therefore no sign that it's stable. In the other limit, if its carbon can also become graphite with no barrier, which may be too easy, the precursor alone first goes on depositing at 450 °C in rev-vdW-DF2. Only bare C atoms and chains become graphite, so any other fragments can jam the face, and delay that by over 100 K.", "rev-vdW-DF2": 323.0, "r²SCAN+rVV10": 323.0, "optB88-vdW": 323.0, "RPBE": 323.0}, {"member": "Rh(EtCp)(CO)2", "note": "Perhaps lower in rev-vdW-DF2, r²SCAN+rVV10, optB88-vdW and RPBE. The precursor's carbon has no sink in the model's main runs, so any that stays shuts the face, and limits the growth by assumption. A lack of deposition by the precursor alone, or a window's upper end, is therefore no sign that it's stable. In the other limit, if its carbon can also become graphite with no barrier, which may be too easy, the precursor alone first goes on depositing at 325 °C in rev-vdW-DF2. Only bare C atoms and chains become graphite, so any other fragments can jam the face, and delay that by over 100 K.", "rev-vdW-DF2": 323.0, "r²SCAN+rVV10": 323.0, "optB88-vdW": 323.0, "RPBE": 323.0}, {"member": "Rh(EtCp)(chd)", "note": "None up to 923 K in RPBE. Perhaps lower in rev-vdW-DF2, r²SCAN+rVV10 and optB88-vdW. The precursor's carbon has no sink in the model's main runs, so any that stays shuts the face, and limits the growth by assumption. A lack of deposition by the precursor alone, or a window's upper end, is therefore no sign that it's stable. In the other limit, if its carbon can also become graphite with no barrier, which may be too easy, the precursor alone first goes on depositing at 325 °C in rev-vdW-DF2. Only bare C atoms and chains become graphite, so any other fragments can jam the face, and delay that by over 100 K.", "rev-vdW-DF2": 323.0, "r²SCAN+rVV10": 323.0, "optB88-vdW": 323.0}, {"member": "Rh(EtCp)(cod)", "note": "None up to 923 K in RPBE. Perhaps lower in rev-vdW-DF2, r²SCAN+rVV10 and optB88-vdW. The precursor's carbon has no sink in the model's main runs, so any that stays shuts the face, and limits the growth by assumption. A lack of deposition by the precursor alone, or a window's upper end, is therefore no sign that it's stable. In the other limit, if its carbon can also become graphite with no barrier, which may be too easy, the precursor alone first goes on depositing at 325 °C in rev-vdW-DF2. Only bare C atoms and chains become graphite, so any other fragments can jam the face, and delay that by over 100 K.", "rev-vdW-DF2": 323.0, "r²SCAN+rVV10": 323.0, "optB88-vdW": 323.0}, {"member": "Rh(Me-amd)(CO)2", "note": "Perhaps lower in rev-vdW-DF2, r²SCAN+rVV10, optB88-vdW and RPBE. At 325 to 350 °C in RPBE the deposit rises in step with the precursor's dose, though the precursor alone deposits almost nothing. That run has only the shared steps, and may crowd the precursor's own O, N or Si differently, so either result may be false. The precursor's carbon has no sink in the model's main runs, so any that stays shuts the face, and limits the growth by assumption. A lack of deposition by the precursor alone, or a window's upper end, is therefore no sign that it's stable. In the other limit, if its carbon can also become graphite with no barrier, which may be too easy, the precursor alone first goes on depositing at 275 °C in rev-vdW-DF2. Only bare C atoms and chains become graphite, so any other fragments can jam the face, and delay that by over 100 K.", "rev-vdW-DF2": 323.0, "r²SCAN+rVV10": 323.0, "optB88-vdW": 323.0, "RPBE": 323.0}, {"member": "Rh(MeCp)(chd)", "note": "None up to 923 K in RPBE. Perhaps lower in rev-vdW-DF2, r²SCAN+rVV10 and optB88-vdW. The precursor's carbon has no sink in the model's main runs, so any that stays shuts the face, and limits the growth by assumption. A lack of deposition by the precursor alone, or a window's upper end, is therefore no sign that it's stable. In the other limit, if its carbon can also become graphite with no barrier, which may be too easy, the precursor alone first goes on depositing at 375 °C in rev-vdW-DF2. Only bare C atoms and chains become graphite, so any other fragments can jam the face, and delay that by over 100 K.", "rev-vdW-DF2": 323.0, "r²SCAN+rVV10": 323.0, "optB88-vdW": 323.0}, {"member": "Rh(acac)(CO)2", "note": "Perhaps lower in rev-vdW-DF2, r²SCAN+rVV10, optB88-vdW and RPBE. The precursor's carbon has no sink in the model's main runs, so any that stays shuts the face, and limits the growth by assumption. A lack of deposition by the precursor alone, or a window's upper end, is therefore no sign that it's stable. Only bare C atoms and chains become graphite, so any other fragments can jam the face, and delay that by over 100 K.", "rev-vdW-DF2": 323.0, "r²SCAN+rVV10": 323.0, "optB88-vdW": 323.0, "RPBE": 323.0}, {"member": "Rh(acac)(cod)", "note": "None up to 923 K in RPBE. Perhaps lower in rev-vdW-DF2, r²SCAN+rVV10 and optB88-vdW. The precursor's carbon has no sink in the model's main runs, so any that stays shuts the face, and limits the growth by assumption. A lack of deposition by the precursor alone, or a window's upper end, is therefore no sign that it's stable. In the other limit, if its carbon can also become graphite with no barrier, which may be too easy, the precursor alone first goes on depositing at 375 °C in rev-vdW-DF2. Only bare C atoms and chains become graphite, so any other fragments can jam the face, and delay that by over 100 K.", "rev-vdW-DF2": 323.0, "r²SCAN+rVV10": 323.0, "optB88-vdW": 323.0}, {"member": "Rh(acac)3", "note": "None up to 923 K in RPBE. Perhaps lower in rev-vdW-DF2, r²SCAN+rVV10 and optB88-vdW. The precursor's carbon has no sink in the model's main runs, so any that stays shuts the face, and limits the growth by assumption. A lack of deposition by the precursor alone, or a window's upper end, is therefore no sign that it's stable. In the other limit, if its carbon can also become graphite with no barrier, which may be too easy, the precursor alone first goes on depositing at 225 °C in rev-vdW-DF2. Only bare C atoms and chains become graphite, so any other fragments can jam the face, and delay that by over 100 K.", "rev-vdW-DF2": 323.0, "r²SCAN+rVV10": 323.0, "optB88-vdW": 323.0}, {"member": "Rh(cod)Cp", "note": "None up to 923 K in RPBE. Perhaps lower in rev-vdW-DF2, r²SCAN+rVV10 and optB88-vdW. The precursor's carbon has no sink in the model's main runs, so any that stays shuts the face, and limits the growth by assumption. A lack of deposition by the precursor alone, or a window's upper end, is therefore no sign that it's stable. In the other limit, if its carbon can also become graphite with no barrier, which may be too easy, the precursor alone first goes on depositing at 375 °C in rev-vdW-DF2. Only bare C atoms and chains become graphite, so any other fragments can jam the face, and delay that by over 100 K.", "rev-vdW-DF2": 323.0, "r²SCAN+rVV10": 323.0, "optB88-vdW": 323.0}, {"member": "Rh(hfac)(CO)2", "note": "Perhaps lower in rev-vdW-DF2 and optB88-vdW. The precursor's carbon has no sink in the model's main runs, so any that stays shuts the face, and limits the growth by assumption. A lack of deposition by the precursor alone, or a window's upper end, is therefore no sign that it's stable. In the other limit, if its carbon can also become graphite with no barrier, which may be too easy, the precursor alone still stops up to 650 °C in rev-vdW-DF2. Other residues, or fragments that don't reach bare C, can still shut the face, so that is no sign of stability either.", "rev-vdW-DF2": 323.0, "r²SCAN+rVV10": 348.0, "optB88-vdW": 323.0, "RPBE": 498.0}, {"member": "RhCp(CO)2", "note": "With shared crowding, 373 K. The precursor's carbon has no sink in the model's main runs, so any that stays shuts the face, and limits the growth by assumption. A lack of deposition by the precursor alone, or a window's upper end, is therefore no sign that it's stable. In the other limit, if its carbon can also become graphite with no barrier, which may be too easy, the precursor alone first goes on depositing at 400 °C in rev-vdW-DF2. Only bare C atoms and chains become graphite, so any other fragments can jam the face, and delay that by over 100 K.", "rev-vdW-DF2": 348.0, "r²SCAN+rVV10": 348.0, "optB88-vdW": 373.0, "RPBE": 373.0}, {"member": "RhH(CO)4", "note": "None up to 923 K in rev-vdW-DF2, r²SCAN+rVV10, optB88-vdW and RPBE. The precursor's carbon has no sink in the model's main runs, so any that stays shuts the face, and limits the growth by assumption. A lack of deposition by the precursor alone, or a window's upper end, is therefore no sign that it's stable. In the other limit, if its carbon can also become graphite with no barrier, which may be too easy, the precursor alone first goes on depositing at 75 °C in rev-vdW-DF2. Only bare C atoms and chains become graphite, so any other fragments can jam the face, and delay that by over 100 K."}, {"member": "[RhCl(CO)2]2", "note": "None up to 923 K in rev-vdW-DF2, r²SCAN+rVV10, optB88-vdW and RPBE. The precursor's carbon has no sink in the model's main runs, so any that stays shuts the face, and limits the growth by assumption. A lack of deposition by the precursor alone, or a window's upper end, is therefore no sign that it's stable. In the other limit, if its carbon can also become graphite with no barrier, which may be too easy, the precursor alone first goes on depositing at 250 °C in rev-vdW-DF2. Only bare C atoms and chains become graphite, so any other fragments can jam the face, and delay that by over 100 K. RhCl3 (which is assumed to be as volatile as RhI3) leaves as fast as its vapour pressure in the model allows at 475 to 650 °C in rev-vdW-DF2; 550 to 650 °C in r²SCAN+rVV10; 525 to 650 °C in optB88-vdW. That rate is an upper bound, and the pressure can be several powers of ten off, so any etching, onset or end of growth there is unsure."}], "agreement": {"all methods but RPBE": {"on_each_member's_sign": {"agree": 16, "disagree": 0}, "on_each_pair's_order": {"agree": 0, "disagree": 0, "too_close_to_tell": 120}}, "all methods": {"on_each_member's_sign": {"agree": 16, "disagree": 0}, "on_each_pair's_order": {"agree": 0, "disagree": 1, "too_close_to_tell": 119}}, "r²SCAN+rVV10 against rev-vdW-DF2": {"on_each_member's_sign": {"agree": 16, "disagree": 0}, "on_each_pair's_order": {"agree": 0, "disagree": 0, "too_close_to_tell": 120}, "mean_difference": 1.56, "mean_absolute_difference_as_percent_of_the_mean_size": 0.5, "mean_absolute_difference_in_changes_between_members_as_percent_of_their_mean_size": null}, "optB88-vdW against rev-vdW-DF2": {"on_each_member's_sign": {"agree": 16, "disagree": 0}, "on_each_pair's_order": {"agree": 0, "disagree": 0, "too_close_to_tell": 120}, "mean_difference": 1.56, "mean_absolute_difference_as_percent_of_the_mean_size": 0.5, "mean_absolute_difference_in_changes_between_members_as_percent_of_their_mean_size": null}, "RPBE against rev-vdW-DF2": {"on_each_member's_sign": {"agree": 8, "disagree": 0}, "on_each_pair's_order": {"agree": 0, "disagree": 0, "too_close_to_tell": 28}, "mean_absolute_difference_as_percent_of_the_mean_size": 7.7, "mean_absolute_difference_in_changes_between_members_as_percent_of_their_mean_size": null}}}, {"quantity": "the lowest temperature at which the precursor by itself goes on depositing if its carbon can also become graphite with no barrier, in K", "methods_and_checks": ["Our own mean-field simulations of thermal ALD on one face of the film, every 25 °C from 50 to 650 °C, with rate constants from plane-wave DFT: rev-vdW-DF2's structures and vibrations, and each functional's single points. Doses are 10 Pa of the precursor for 2 s and 100 Pa of each co-reactant for 10 s. optB88-vdW is close kin to rev-vdW-DF2, and RPBE has no dispersion, which can give a molecule a false barrier to landing. The model has only the film's own surface and buries free carbon only where a quantity says so, so it can miss the decomposition that ends a real window. It assumes that by-products never return, so that an uphill cycle can run, that a dose of Si or B limits itself, and that just one layer of a compound film can react in a cycle, and mixes freely. It also assumes that H and a co-reactant's own species don't crowd the precursor's, though in DFT's layers they do. Many windows rest on that, so a note gives rev-vdW-DF2's value with shared crowding where it differs. Each cycle has its own list of steps, whose choice can change a carbon-bearing precursor's growth hundreds of times, and decide whether there is any. A full layer can jam, since a step's products need their whole size in it, which can give a false lack of growth. Growth can be very sensitive to those sizes: making one residue 7% smaller cut one cycle's a hundredfold, and giving fragments that differ only in H their own sizes, in place of one, moved some onsets by over 200 K, in several functionals alike. Growth counts as the film's where it's near its composition, the precursor doesn't go on depositing with its residues, and no one foreign solid stays favoured, with over one atom a nm² of its foreign elements on the face, through all the doses (in unlimited growth, the precursor's) of the last cycle, or of most of the last ones where they swing. One usually is after some dose, so a real film may be impure. Growth doesn't count as self-limited where a longer dose of the precursor, or of a co-reactant with Al or Zn, was found to raise the deposit steeply, to several layers. All four functionals put every checked deposition from a halide, a carbonyl or RuO4 too far uphill, by about half of its enthalpy's mean size, so a lack of growth, or etching, may be false even where they agree. This model missed our pass mark against published processes (70% of each outcome right, and temperatures within 50 K, better than guessing their median and 75% in order). So did an earlier version, whose cases guided its changes. It ran at its own doses, on flat faces, and is fitted to no case, but wasn't built blind to any. Growth counted, self-limited or not, at any temperature that the paper tried, unless one foreign solid stayed favoured. The figures are rev-vdW-DF2's. Its new cases are too few for a pass. Of 6 processes that grew the metal, it grew it in 3, but all of those are just old cases with one more dose. In 6 that grew an oxide or a nitride, it grew no metal, but nothing else either. For 7 precursors, its temperatures of decomposition were a mean 219 K from the published ones (42% of the absolute temperature; +162 K with its sign), or 120 K (23%; +40 K) if their carbon can become graphite, against 85 K for guessing their median. Many of the published ones are only upper bounds, and one is disputed. On the old cases, which are no test of the changes, it grew the metal in 19 of the 24 that did (RPBE in 4, and rev-vdW-DF2 in 2 if every adsorbate crowds every other), and wrongly in 3 of the 11 that didn't. It was off by 78 K (16%; +58 K) in 18 lowest reported temperatures of growth, against 47 K for guessing, and by 267 K (50%; +255 K) in 8 of decomposition, or 126 K (24%; +37 K) with graphite, against 86 K. Temperatures outside 50 to 650 °C count as those ends, and without graphite 9 of the 15 precursors didn't decompose below 650 °C. Most of the processes that grew the metal burn the ligands of Ru, Rh or Ir, and none confirms the model's growth from a chloride, or of a silicide or an aluminide. The model also missed our pass mark on published processes for Co, Cu, Ni, Pt, W and four nitrides, with no silicide or aluminide among them. They were listed beforehand, but the model was then changed after runs on closely related cycles, and a few weren't calculated. In rev-vdW-DF2 it grew the metal in 13 of 15 that did (7 if every adsorbate crowds every other, and 4 in RPBE), though two of those were only a Cu precursor's own decomposition. The count stayed at 13 until more of nitrogen's steps were added, which made it 14, but that came after these results had been seen, so the gain is no test. It grew the metal in just 2 of 12 more that had been set aside as poorer tests. It grew a conducting nitride in 2 of 10 that did, and only from 450 °C. Of 28 that gave an oxide, another nitride or nothing, it wrongly grew the conductor in 11 (4 with that crowding), and nothing in 14. With O₂ or O₃ as the only co-reactant, all 12 processes of Co, Cu, Ni and W really gave oxides, but it gave the metal in 7. It was off by a mean 122 K (23% of the absolute temperature; +89 K with its sign) in 11 lowest reported temperatures of growth, most of all on the nitrides, against 79 K for guessing their median. In 11 temperatures of decomposition, many only bounds and none on Cu or Ni, it was off by 264 K (51%; +264 K), or 135 K (26%; +84 K) with graphite, against 66 K. Those figures count as 650 °C the 2 that didn't grow below that, and the 7 that didn't decompose (1 with graphite)."], "members": [{"member": "Rh(C2H4)2(acac)", "note": "No temperature can be given in RPBE. The precursor's carbon has no sink in the model's main runs, so any that stays shuts the face, and limits the growth by assumption. A lack of deposition by the precursor alone, or a window's upper end, is therefore no sign that it's stable. Only bare C atoms and chains become graphite, so any other fragments can jam the face, and delay that by over 100 K.", "rev-vdW-DF2": 423.0, "r²SCAN+rVV10": 448.0, "optB88-vdW": 423.0}, {"member": "Rh(C2H4)2Cp", "note": "No temperature can be given in RPBE. The precursor's carbon has no sink in the model's main runs, so any that stays shuts the face, and limits the growth by assumption. A lack of deposition by the precursor alone, or a window's upper end, is therefore no sign that it's stable. In the other limit, if its carbon can also become graphite with no barrier, which may be too easy, the precursor alone first goes on depositing at 350 °C in rev-vdW-DF2. Only bare C atoms and chains become graphite, so any other fragments can jam the face, and delay that by over 100 K.", "rev-vdW-DF2": 623.0, "r²SCAN+rVV10": 648.0, "optB88-vdW": 648.0}, {"member": "Rh(CH2CHCH2)(CO)2", "note": "The precursor's carbon has no sink in the model's main runs, so any that stays shuts the face, and limits the growth by assumption. A lack of deposition by the precursor alone, or a window's upper end, is therefore no sign that it's stable. In the other limit, if its carbon can also become graphite with no barrier, which may be too easy, the precursor alone first goes on depositing at 200 °C in rev-vdW-DF2. Only bare C atoms and chains become graphite, so any other fragments can jam the face, and delay that by over 100 K.", "rev-vdW-DF2": 473.0, "r²SCAN+rVV10": 498.0, "optB88-vdW": 448.0, "RPBE": 448.0}, {"member": "Rh(CH2CHCH2)3", "note": "As the precursor lands, a ligand already lets go of much of its hold on the metal, so its binding includes that, and its first barriers aren't those of the whole molecule. Whether a search finds such a form is partly chance, and can make similar precursors' binding differ by over 2 eV. The precursor's carbon has no sink in the model's main runs, so any that stays shuts the face, and limits the growth by assumption. A lack of deposition by the precursor alone, or a window's upper end, is therefore no sign that it's stable. In the other limit, if its carbon can also become graphite with no barrier, which may be too easy, the precursor alone first goes on depositing at 175 °C in rev-vdW-DF2. Only bare C atoms and chains become graphite, so any other fragments can jam the face, and delay that by over 100 K.", "rev-vdW-DF2": 448.0, "r²SCAN+rVV10": 473.0, "optB88-vdW": 448.0, "RPBE": 423.0}, {"member": "Rh(CH2CHCHCH2)Cp", "note": "As the precursor lands, a ligand already lets go of much of its hold on the metal, so its binding includes that, and its first barriers aren't those of the whole molecule. Whether a search finds such a form is partly chance, and can make similar precursors' binding differ by over 2 eV. The precursor's carbon has no sink in the model's main runs, so any that stays shuts the face, and limits the growth by assumption. A lack of deposition by the precursor alone, or a window's upper end, is therefore no sign that it's stable. In the other limit, if its carbon can also become graphite with no barrier, which may be too easy, the precursor alone first goes on depositing at 450 °C in rev-vdW-DF2. Only bare C atoms and chains become graphite, so any other fragments can jam the face, and delay that by over 100 K.", "rev-vdW-DF2": 723.0, "r²SCAN+rVV10": 773.0, "optB88-vdW": 723.0, "RPBE": 648.0}, {"member": "Rh(EtCp)(CO)2", "note": "With shared crowding, 498 K. The precursor's carbon has no sink in the model's main runs, so any that stays shuts the face, and limits the growth by assumption. A lack of deposition by the precursor alone, or a window's upper end, is therefore no sign that it's stable. In the other limit, if its carbon can also become graphite with no barrier, which may be too easy, the precursor alone first goes on depositing at 325 °C in rev-vdW-DF2. Only bare C atoms and chains become graphite, so any other fragments can jam the face, and delay that by over 100 K.", "rev-vdW-DF2": 598.0, "r²SCAN+rVV10": 648.0, "optB88-vdW": 498.0, "RPBE": 348.0}, {"member": "Rh(EtCp)(chd)", "note": "No temperature can be given in RPBE. The precursor's carbon has no sink in the model's main runs, so any that stays shuts the face, and limits the growth by assumption. A lack of deposition by the precursor alone, or a window's upper end, is therefore no sign that it's stable. In the other limit, if its carbon can also become graphite with no barrier, which may be too easy, the precursor alone first goes on depositing at 325 °C in rev-vdW-DF2. Only bare C atoms and chains become graphite, so any other fragments can jam the face, and delay that by over 100 K.", "rev-vdW-DF2": 598.0, "r²SCAN+rVV10": 623.0, "optB88-vdW": 598.0}, {"member": "Rh(EtCp)(cod)", "note": "No temperature can be given in RPBE. The precursor's carbon has no sink in the model's main runs, so any that stays shuts the face, and limits the growth by assumption. A lack of deposition by the precursor alone, or a window's upper end, is therefore no sign that it's stable. In the other limit, if its carbon can also become graphite with no barrier, which may be too easy, the precursor alone first goes on depositing at 325 °C in rev-vdW-DF2. Only bare C atoms and chains become graphite, so any other fragments can jam the face, and delay that by over 100 K.", "rev-vdW-DF2": 598.0, "r²SCAN+rVV10": 623.0, "optB88-vdW": 623.0}, {"member": "Rh(Me-amd)(CO)2", "note": "At 325 to 350 °C in RPBE the deposit rises in step with the precursor's dose, though the precursor alone deposits almost nothing. That run has only the shared steps, and may crowd the precursor's own O, N or Si differently, so either result may be false. The precursor's carbon has no sink in the model's main runs, so any that stays shuts the face, and limits the growth by assumption. A lack of deposition by the precursor alone, or a window's upper end, is therefore no sign that it's stable. In the other limit, if its carbon can also become graphite with no barrier, which may be too easy, the precursor alone first goes on depositing at 275 °C in rev-vdW-DF2. Only bare C atoms and chains become graphite, so any other fragments can jam the face, and delay that by over 100 K.", "rev-vdW-DF2": 548.0, "r²SCAN+rVV10": 573.0, "optB88-vdW": 548.0, "RPBE": 373.0}, {"member": "Rh(MeCp)(chd)", "note": "No temperature can be given in RPBE. The precursor's carbon has no sink in the model's main runs, so any that stays shuts the face, and limits the growth by assumption. A lack of deposition by the precursor alone, or a window's upper end, is therefore no sign that it's stable. In the other limit, if its carbon can also become graphite with no barrier, which may be too easy, the precursor alone first goes on depositing at 375 °C in rev-vdW-DF2. Only bare C atoms and chains become graphite, so any other fragments can jam the face, and delay that by over 100 K.", "rev-vdW-DF2": 648.0, "r²SCAN+rVV10": 673.0, "optB88-vdW": 648.0}, {"member": "Rh(acac)(CO)2", "note": "The precursor's carbon has no sink in the model's main runs, so any that stays shuts the face, and limits the growth by assumption. A lack of deposition by the precursor alone, or a window's upper end, is therefore no sign that it's stable. Only bare C atoms and chains become graphite, so any other fragments can jam the face, and delay that by over 100 K.", "rev-vdW-DF2": 423.0, "r²SCAN+rVV10": 448.0, "optB88-vdW": 423.0, "RPBE": 423.0}, {"member": "Rh(acac)(cod)", "note": "No temperature can be given in RPBE. The precursor's carbon has no sink in the model's main runs, so any that stays shuts the face, and limits the growth by assumption. A lack of deposition by the precursor alone, or a window's upper end, is therefore no sign that it's stable. In the other limit, if its carbon can also become graphite with no barrier, which may be too easy, the precursor alone first goes on depositing at 375 °C in rev-vdW-DF2. Only bare C atoms and chains become graphite, so any other fragments can jam the face, and delay that by over 100 K.", "rev-vdW-DF2": 648.0, "r²SCAN+rVV10": 673.0, "optB88-vdW": 723.0}, {"member": "Rh(acac)3", "note": "No temperature can be given in RPBE. The precursor's carbon has no sink in the model's main runs, so any that stays shuts the face, and limits the growth by assumption. A lack of deposition by the precursor alone, or a window's upper end, is therefore no sign that it's stable. In the other limit, if its carbon can also become graphite with no barrier, which may be too easy, the precursor alone first goes on depositing at 225 °C in rev-vdW-DF2. Only bare C atoms and chains become graphite, so any other fragments can jam the face, and delay that by over 100 K.", "rev-vdW-DF2": 498.0, "r²SCAN+rVV10": 498.0, "optB88-vdW": 473.0}, {"member": "Rh(cod)Cp", "note": "No temperature can be given in RPBE. The precursor's carbon has no sink in the model's main runs, so any that stays shuts the face, and limits the growth by assumption. A lack of deposition by the precursor alone, or a window's upper end, is therefore no sign that it's stable. In the other limit, if its carbon can also become graphite with no barrier, which may be too easy, the precursor alone first goes on depositing at 375 °C in rev-vdW-DF2. Only bare C atoms and chains become graphite, so any other fragments can jam the face, and delay that by over 100 K.", "rev-vdW-DF2": 648.0, "r²SCAN+rVV10": 673.0, "optB88-vdW": 673.0}, {"member": "Rh(hfac)(CO)2", "note": "No temperature can be given in rev-vdW-DF2, r²SCAN+rVV10, optB88-vdW and RPBE. The precursor's carbon has no sink in the model's main runs, so any that stays shuts the face, and limits the growth by assumption. A lack of deposition by the precursor alone, or a window's upper end, is therefore no sign that it's stable. In the other limit, if its carbon can also become graphite with no barrier, which may be too easy, the precursor alone still stops up to 650 °C in rev-vdW-DF2. Other residues, or fragments that don't reach bare C, can still shut the face, so that is no sign of stability either."}, {"member": "RhCp(CO)2", "note": "The precursor's carbon has no sink in the model's main runs, so any that stays shuts the face, and limits the growth by assumption. A lack of deposition by the precursor alone, or a window's upper end, is therefore no sign that it's stable. In the other limit, if its carbon can also become graphite with no barrier, which may be too easy, the precursor alone first goes on depositing at 400 °C in rev-vdW-DF2. Only bare C atoms and chains become graphite, so any other fragments can jam the face, and delay that by over 100 K.", "rev-vdW-DF2": 673.0, "r²SCAN+rVV10": 673.0, "optB88-vdW": 673.0, "RPBE": 598.0}, {"member": "RhH(CO)4", "note": "Perhaps lower in optB88-vdW and RPBE. The precursor's carbon has no sink in the model's main runs, so any that stays shuts the face, and limits the growth by assumption. A lack of deposition by the precursor alone, or a window's upper end, is therefore no sign that it's stable. In the other limit, if its carbon can also become graphite with no barrier, which may be too easy, the precursor alone first goes on depositing at 75 °C in rev-vdW-DF2. Only bare C atoms and chains become graphite, so any other fragments can jam the face, and delay that by over 100 K.", "rev-vdW-DF2": 348.0, "r²SCAN+rVV10": 373.0, "optB88-vdW": 323.0, "RPBE": 323.0}, {"member": "[RhCl(CO)2]2", "note": "The precursor's carbon has no sink in the model's main runs, so any that stays shuts the face, and limits the growth by assumption. A lack of deposition by the precursor alone, or a window's upper end, is therefore no sign that it's stable. In the other limit, if its carbon can also become graphite with no barrier, which may be too easy, the precursor alone first goes on depositing at 250 °C in rev-vdW-DF2. Only bare C atoms and chains become graphite, so any other fragments can jam the face, and delay that by over 100 K. RhCl3 (which is assumed to be as volatile as RhI3) leaves as fast as its vapour pressure in the model allows at 475 to 650 °C in rev-vdW-DF2; 550 to 650 °C in r²SCAN+rVV10; 525 to 650 °C in optB88-vdW. That rate is an upper bound, and the pressure can be several powers of ten off, so any etching, onset or end of growth there is unsure.", "rev-vdW-DF2": 523.0, "r²SCAN+rVV10": 573.0, "optB88-vdW": 523.0, "RPBE": 423.0}], "agreement": {"all methods but RPBE": {"on_each_member's_sign": {"agree": 17, "disagree": 0}, "on_each_pair's_order": {"agree": 101, "disagree": 1, "too_close_to_tell": 34}}, "all methods": {"on_each_member's_sign": {"agree": 17, "disagree": 0}, "on_each_pair's_order": {"agree": 91, "disagree": 8, "too_close_to_tell": 37}}, "r²SCAN+rVV10 against rev-vdW-DF2": {"on_each_member's_sign": {"agree": 17, "disagree": 0}, "on_each_pair's_order": {"agree": 108, "disagree": 0, "too_close_to_tell": 28}, "mean_difference": 26.5, "mean_absolute_difference_as_percent_of_the_mean_size": 4.8, "mean_absolute_difference_in_changes_between_members_as_percent_of_their_mean_size": 10.7}, "optB88-vdW against rev-vdW-DF2": {"on_each_member's_sign": {"agree": 17, "disagree": 0}, "on_each_pair's_order": {"agree": 105, "disagree": 1, "too_close_to_tell": 30}, "mean_difference": -1.47, "mean_absolute_difference_as_percent_of_the_mean_size": 3.4, "mean_absolute_difference_in_changes_between_members_as_percent_of_their_mean_size": 27.5}, "RPBE against rev-vdW-DF2": {"on_each_member's_sign": {"agree": 9, "disagree": 0}, "on_each_pair's_order": {"agree": 20, "disagree": 7, "too_close_to_tell": 9}, "mean_difference": -83.3, "mean_absolute_difference_as_percent_of_the_mean_size": 15.8, "mean_absolute_difference_in_changes_between_members_as_percent_of_their_mean_size": 62.9}}}, {"quantity": "the width of the film's window of self-limited growth up to 400 °C, in K (25 for each temperature in it)", "methods_and_checks": ["Our own mean-field simulations of thermal ALD on one face of the film, every 25 °C from 50 to 650 °C, with rate constants from plane-wave DFT: rev-vdW-DF2's structures and vibrations, and each functional's single points. Doses are 10 Pa of the precursor for 2 s and 100 Pa of each co-reactant for 10 s. optB88-vdW is close kin to rev-vdW-DF2, and RPBE has no dispersion, which can give a molecule a false barrier to landing. The model has only the film's own surface and buries free carbon only where a quantity says so, so it can miss the decomposition that ends a real window. It assumes that by-products never return, so that an uphill cycle can run, that a dose of Si or B limits itself, and that just one layer of a compound film can react in a cycle, and mixes freely. It also assumes that H and a co-reactant's own species don't crowd the precursor's, though in DFT's layers they do. Many windows rest on that, so a note gives rev-vdW-DF2's value with shared crowding where it differs. Each cycle has its own list of steps, whose choice can change a carbon-bearing precursor's growth hundreds of times, and decide whether there is any. A full layer can jam, since a step's products need their whole size in it, which can give a false lack of growth. Growth can be very sensitive to those sizes: making one residue 7% smaller cut one cycle's a hundredfold, and giving fragments that differ only in H their own sizes, in place of one, moved some onsets by over 200 K, in several functionals alike. Growth counts as the film's where it's near its composition, the precursor doesn't go on depositing with its residues, and no one foreign solid stays favoured, with over one atom a nm² of its foreign elements on the face, through all the doses (in unlimited growth, the precursor's) of the last cycle, or of most of the last ones where they swing. One usually is after some dose, so a real film may be impure. Growth doesn't count as self-limited where a longer dose of the precursor, or of a co-reactant with Al or Zn, was found to raise the deposit steeply, to several layers. All four functionals put every checked deposition from a halide, a carbonyl or RuO4 too far uphill, by about half of its enthalpy's mean size, so a lack of growth, or etching, may be false even where they agree. This model missed our pass mark against published processes (70% of each outcome right, and temperatures within 50 K, better than guessing their median and 75% in order). So did an earlier version, whose cases guided its changes. It ran at its own doses, on flat faces, and is fitted to no case, but wasn't built blind to any. Growth counted, self-limited or not, at any temperature that the paper tried, unless one foreign solid stayed favoured. The figures are rev-vdW-DF2's. Its new cases are too few for a pass. Of 6 processes that grew the metal, it grew it in 3, but all of those are just old cases with one more dose. In 6 that grew an oxide or a nitride, it grew no metal, but nothing else either. For 7 precursors, its temperatures of decomposition were a mean 219 K from the published ones (42% of the absolute temperature; +162 K with its sign), or 120 K (23%; +40 K) if their carbon can become graphite, against 85 K for guessing their median. Many of the published ones are only upper bounds, and one is disputed. On the old cases, which are no test of the changes, it grew the metal in 19 of the 24 that did (RPBE in 4, and rev-vdW-DF2 in 2 if every adsorbate crowds every other), and wrongly in 3 of the 11 that didn't. It was off by 78 K (16%; +58 K) in 18 lowest reported temperatures of growth, against 47 K for guessing, and by 267 K (50%; +255 K) in 8 of decomposition, or 126 K (24%; +37 K) with graphite, against 86 K. Temperatures outside 50 to 650 °C count as those ends, and without graphite 9 of the 15 precursors didn't decompose below 650 °C. Most of the processes that grew the metal burn the ligands of Ru, Rh or Ir, and none confirms the model's growth from a chloride, or of a silicide or an aluminide. The model also missed our pass mark on published processes for Co, Cu, Ni, Pt, W and four nitrides, with no silicide or aluminide among them. They were listed beforehand, but the model was then changed after runs on closely related cycles, and a few weren't calculated. In rev-vdW-DF2 it grew the metal in 13 of 15 that did (7 if every adsorbate crowds every other, and 4 in RPBE), though two of those were only a Cu precursor's own decomposition. The count stayed at 13 until more of nitrogen's steps were added, which made it 14, but that came after these results had been seen, so the gain is no test. It grew the metal in just 2 of 12 more that had been set aside as poorer tests. It grew a conducting nitride in 2 of 10 that did, and only from 450 °C. Of 28 that gave an oxide, another nitride or nothing, it wrongly grew the conductor in 11 (4 with that crowding), and nothing in 14. With O₂ or O₃ as the only co-reactant, all 12 processes of Co, Cu, Ni and W really gave oxides, but it gave the metal in 7. It was off by a mean 122 K (23% of the absolute temperature; +89 K with its sign) in 11 lowest reported temperatures of growth, most of all on the nitrides, against 79 K for guessing their median. In 11 temperatures of decomposition, many only bounds and none on Cu or Ni, it was off by 264 K (51%; +264 K), or 135 K (26%; +84 K) with graphite, against 66 K. Those figures count as 650 °C the 2 that didn't grow below that, and the 7 that didn't decompose (1 with graphite)."], "members": [{"member": "Rh(C2H4)2(acac)", "note": "With shared crowding, 100 K. The precursor's own deposition leaves 0 K of rev-vdW-DF2's window if its carbon can also become graphite with no barrier. At 325 °C rev-vdW-DF2 favours solid C after Rh(C2H4)2(acac), by 1.04 eV an atom. The model keeps such atoms on top, for another dose to remove, so a real film may be less pure, or that solid. The precursor's carbon has no sink in the model's main runs, so any that stays shuts the face, and limits the growth by assumption. A lack of deposition by the precursor alone, or a window's upper end, is therefore no sign that it's stable. Only bare C atoms and chains become graphite, so any other fragments can jam the face, and delay that by over 100 K.", "rev-vdW-DF2": 200.0, "optB88-vdW": 200.0, "RPBE": 0.0}, {"member": "Rh(C2H4)2Cp", "note": "With shared crowding, 0 K. The precursor's own deposition leaves 25 K of rev-vdW-DF2's window if its carbon can also become graphite with no barrier. At 375 °C rev-vdW-DF2 favours solid C after Rh(C2H4)2Cp, by 0.81 eV an atom. The model keeps such atoms on top, for another dose to remove, so a real film may be less pure, or that solid. The precursor's carbon has no sink in the model's main runs, so any that stays shuts the face, and limits the growth by assumption. A lack of deposition by the precursor alone, or a window's upper end, is therefore no sign that it's stable. In the other limit, if its carbon can also become graphite with no barrier, which may be too easy, the precursor alone first goes on depositing at 350 °C in rev-vdW-DF2. Only bare C atoms and chains become graphite, so any other fragments can jam the face, and delay that by over 100 K. At 350 °C in optB88-vdW the cycles don't settle, but swing, and their mean is given. Such swings need the model's uniform layer, and may not be real.", "rev-vdW-DF2": 75.0, "RPBE": 0.0}, {"member": "Rh(CH2CHCH2)(CO)2", "note": "With shared crowding, 0 K. The precursor's own deposition leaves 0 K of rev-vdW-DF2's window if its carbon can also become graphite with no barrier. At 250 °C rev-vdW-DF2 favours solid C after Rh(CH2CHCH2)(CO)2, by 1.20 eV an atom. The model keeps such atoms on top, for another dose to remove, so a real film may be less pure, or that solid. The precursor's carbon has no sink in the model's main runs, so any that stays shuts the face, and limits the growth by assumption. A lack of deposition by the precursor alone, or a window's upper end, is therefore no sign that it's stable. In the other limit, if its carbon can also become graphite with no barrier, which may be too easy, the precursor alone first goes on depositing at 200 °C in rev-vdW-DF2. Only bare C atoms and chains become graphite, so any other fragments can jam the face, and delay that by over 100 K. Growth counts as self-limited at 250 °C in rev-vdW-DF2, though it's unlimited at a lower temperature. Only thresholds tell the two apart, so it may still rise in step with the dose.", "r²SCAN+rVV10": 0.0, "optB88-vdW": 0.0, "RPBE": 0.0}, {"member": "Rh(CH2CHCH2)3", "note": "The precursor's own deposition leaves 0 K of rev-vdW-DF2's window if its carbon can also become graphite with no barrier. At 325 °C rev-vdW-DF2 favours solid C after Rh(CH2CHCH2)3, by 1.16 eV an atom. The model keeps such atoms on top, for another dose to remove, so a real film may be less pure, or that solid. As the precursor lands, a ligand already lets go of much of its hold on the metal, so its binding includes that, and its first barriers aren't those of the whole molecule. Whether a search finds such a form is partly chance, and can make similar precursors' binding differ by over 2 eV. The precursor's carbon has no sink in the model's main runs, so any that stays shuts the face, and limits the growth by assumption. A lack of deposition by the precursor alone, or a window's upper end, is therefore no sign that it's stable. In the other limit, if its carbon can also become graphite with no barrier, which may be too easy, the precursor alone first goes on depositing at 175 °C in rev-vdW-DF2. Only bare C atoms and chains become graphite, so any other fragments can jam the face, and delay that by over 100 K.", "rev-vdW-DF2": 175.0, "optB88-vdW": 75.0}, {"member": "Rh(CH2CHCHCH2)Cp", "note": "With shared crowding, 0 K. At 375 °C rev-vdW-DF2 favours solid C after Rh(CH2CHCHCH2)Cp, by 0.99 eV an atom. The model keeps such atoms on top, for another dose to remove, so a real film may be less pure, or that solid. As the precursor lands, a ligand already lets go of much of its hold on the metal, so its binding includes that, and its first barriers aren't those of the whole molecule. Whether a search finds such a form is partly chance, and can make similar precursors' binding differ by over 2 eV. The precursor's carbon has no sink in the model's main runs, so any that stays shuts the face, and limits the growth by assumption. A lack of deposition by the precursor alone, or a window's upper end, is therefore no sign that it's stable. In the other limit, if its carbon can also become graphite with no barrier, which may be too easy, the precursor alone first goes on depositing at 450 °C in rev-vdW-DF2. Only bare C atoms and chains become graphite, so any other fragments can jam the face, and delay that by over 100 K.", "rev-vdW-DF2": 75.0}, {"member": "Rh(EtCp)(CO)2", "note": "With shared crowding, 0 K. The precursor's own deposition leaves 0 K of rev-vdW-DF2's window if its carbon can also become graphite with no barrier. At 400 °C rev-vdW-DF2 favours solid C after Rh(EtCp)(CO)2, by 0.95 eV an atom. The model keeps such atoms on top, for another dose to remove, so a real film may be less pure, or that solid. The precursor's carbon has no sink in the model's main runs, so any that stays shuts the face, and limits the growth by assumption. A lack of deposition by the precursor alone, or a window's upper end, is therefore no sign that it's stable. In the other limit, if its carbon can also become graphite with no barrier, which may be too easy, the precursor alone first goes on depositing at 325 °C in rev-vdW-DF2. Only bare C atoms and chains become graphite, so any other fragments can jam the face, and delay that by over 100 K. Only thresholds tell the two apart, so it may still rise in step with the dose.", "r²SCAN+rVV10": 0.0, "RPBE": 0.0}, {"member": "Rh(EtCp)(chd)", "note": "With shared crowding, 0 K. The precursor's own deposition leaves 0 K of rev-vdW-DF2's window if its carbon can also become graphite with no barrier. At 375 °C rev-vdW-DF2 favours solid C after Rh(EtCp)(chd), by 0.82 eV an atom. The model keeps such atoms on top, for another dose to remove, so a real film may be less pure, or that solid. The precursor's carbon has no sink in the model's main runs, so any that stays shuts the face, and limits the growth by assumption. A lack of deposition by the precursor alone, or a window's upper end, is therefore no sign that it's stable. In the other limit, if its carbon can also become graphite with no barrier, which may be too easy, the precursor alone first goes on depositing at 325 °C in rev-vdW-DF2. Only bare C atoms and chains become graphite, so any other fragments can jam the face, and delay that by over 100 K.", "rev-vdW-DF2": 75.0, "optB88-vdW": 100.0, "RPBE": 0.0}, {"member": "Rh(EtCp)(cod)", "note": "With shared crowding, 0 K. The precursor's own deposition leaves 0 K of rev-vdW-DF2's window if its carbon can also become graphite with no barrier. At 375 °C rev-vdW-DF2 favours solid C after Rh(EtCp)(cod), by 0.84 eV an atom. The model keeps such atoms on top, for another dose to remove, so a real film may be less pure, or that solid. The precursor's carbon has no sink in the model's main runs, so any that stays shuts the face, and limits the growth by assumption. A lack of deposition by the precursor alone, or a window's upper end, is therefore no sign that it's stable. In the other limit, if its carbon can also become graphite with no barrier, which may be too easy, the precursor alone first goes on depositing at 325 °C in rev-vdW-DF2. Only bare C atoms and chains become graphite, so any other fragments can jam the face, and delay that by over 100 K. At 350 °C in r²SCAN+rVV10, where no growth is given, Rh starts to deposit within 200 more cycles, though perhaps not as the pure film. A functional was run so long at one temperature at most, so growth may start late at others too. At 325 °C in rev-vdW-DF2; 300 to 325 °C in optB88-vdW the cycles don't settle, but swing, and their mean is given. Such swings need the model's uniform layer, and may not be real.", "rev-vdW-DF2": 75.0, "optB88-vdW": 75.0, "RPBE": 0.0}, {"member": "Rh(Me-amd)(CO)2", "note": "At 325 to 350 °C in RPBE the deposit rises in step with the precursor's dose, though the precursor alone deposits almost nothing. That run has only the shared steps, and may crowd the precursor's own O, N or Si differently, so either result may be false. The precursor's carbon has no sink in the model's main runs, so any that stays shuts the face, and limits the growth by assumption. A lack of deposition by the precursor alone, or a window's upper end, is therefore no sign that it's stable. In the other limit, if its carbon can also become graphite with no barrier, which may be too easy, the precursor alone first goes on depositing at 275 °C in rev-vdW-DF2. Only bare C atoms and chains become graphite, so any other fragments can jam the face, and delay that by over 100 K. Only thresholds tell the two apart, so it may still rise in step with the dose.", "rev-vdW-DF2": 0.0, "optB88-vdW": 0.0}, {"member": "Rh(MeCp)(chd)", "note": "With shared crowding, 0 K. The precursor's own deposition leaves 50 K of rev-vdW-DF2's window if its carbon can also become graphite with no barrier. At 375 °C rev-vdW-DF2 favours solid C after Rh(MeCp)(chd), by 0.92 eV an atom. The model keeps such atoms on top, for another dose to remove, so a real film may be less pure, or that solid. The precursor's carbon has no sink in the model's main runs, so any that stays shuts the face, and limits the growth by assumption. A lack of deposition by the precursor alone, or a window's upper end, is therefore no sign that it's stable. In the other limit, if its carbon can also become graphite with no barrier, which may be too easy, the precursor alone first goes on depositing at 375 °C in rev-vdW-DF2. Only bare C atoms and chains become graphite, so any other fragments can jam the face, and delay that by over 100 K.", "rev-vdW-DF2": 100.0, "r²SCAN+rVV10": 75.0, "optB88-vdW": 75.0, "RPBE": 0.0}, {"member": "Rh(acac)(CO)2", "note": "With shared crowding, 0 K. The precursor's own deposition leaves 0 K of rev-vdW-DF2's window if its carbon can also become graphite with no barrier. At 275 °C rev-vdW-DF2 favours solid C after Rh(acac)(CO)2, by 1.16 eV an atom. The model keeps such atoms on top, for another dose to remove, so a real film may be less pure, or that solid. The precursor's carbon has no sink in the model's main runs, so any that stays shuts the face, and limits the growth by assumption. A lack of deposition by the precursor alone, or a window's upper end, is therefore no sign that it's stable. Only bare C atoms and chains become graphite, so any other fragments can jam the face, and delay that by over 100 K.", "optB88-vdW": 0.0}, {"member": "Rh(acac)(cod)", "note": "With shared crowding, 0 K. The precursor's own deposition leaves 50 K of rev-vdW-DF2's window if its carbon can also become graphite with no barrier. At 375 °C rev-vdW-DF2 favours solid C after Rh(acac)(cod), by 0.76 eV an atom. The model keeps such atoms on top, for another dose to remove, so a real film may be less pure, or that solid. The precursor's carbon has no sink in the model's main runs, so any that stays shuts the face, and limits the growth by assumption. A lack of deposition by the precursor alone, or a window's upper end, is therefore no sign that it's stable. In the other limit, if its carbon can also become graphite with no barrier, which may be too easy, the precursor alone first goes on depositing at 375 °C in rev-vdW-DF2. Only bare C atoms and chains become graphite, so any other fragments can jam the face, and delay that by over 100 K. At 350 to 375 °C in optB88-vdW the cycles don't settle, but swing, and their mean is given. Such swings need the model's uniform layer, and may not be real.", "rev-vdW-DF2": 100.0, "RPBE": 0.0}, {"member": "Rh(acac)3", "note": "With shared crowding, 25 K. The precursor's own deposition leaves 0 K of rev-vdW-DF2's window if its carbon can also become graphite with no barrier. At 325 °C rev-vdW-DF2 favours solid C after Rh(acac)3, by 0.88 eV an atom. The model keeps such atoms on top, for another dose to remove, so a real film may be less pure, or that solid. The precursor's carbon has no sink in the model's main runs, so any that stays shuts the face, and limits the growth by assumption. A lack of deposition by the precursor alone, or a window's upper end, is therefore no sign that it's stable. In the other limit, if its carbon can also become graphite with no barrier, which may be too easy, the precursor alone first goes on depositing at 225 °C in rev-vdW-DF2. Only bare C atoms and chains become graphite, so any other fragments can jam the face, and delay that by over 100 K.", "rev-vdW-DF2": 200.0, "r²SCAN+rVV10": 175.0, "optB88-vdW": 200.0, "RPBE": 0.0}, {"member": "Rh(cod)Cp", "note": "With shared crowding, 0 K. The precursor's own deposition leaves 0 K of rev-vdW-DF2's window if its carbon can also become graphite with no barrier. At 400 °C rev-vdW-DF2 favours solid C after Rh(cod)Cp, by 0.82 eV an atom. The model keeps such atoms on top, for another dose to remove, so a real film may be less pure, or that solid. The precursor's carbon has no sink in the model's main runs, so any that stays shuts the face, and limits the growth by assumption. A lack of deposition by the precursor alone, or a window's upper end, is therefore no sign that it's stable. In the other limit, if its carbon can also become graphite with no barrier, which may be too easy, the precursor alone first goes on depositing at 375 °C in rev-vdW-DF2. Only bare C atoms and chains become graphite, so any other fragments can jam the face, and delay that by over 100 K. At 300 to 350 °C in rev-vdW-DF2; 350 to 375 °C in r²SCAN+rVV10; 325 to 375 °C in optB88-vdW the cycles don't settle, but swing, and their mean is given. Such swings need the model's uniform layer, and may not be real.", "RPBE": 0.0}, {"member": "Rh(hfac)(CO)2", "note": "With shared crowding, 0 K. At 350 °C rev-vdW-DF2 favours solid RhF3 after Rh(hfac)(CO)2, by 0.03 eV an atom. The model keeps such atoms on top, for another dose to remove, so a real film may be less pure, or that solid. The precursor's carbon has no sink in the model's main runs, so any that stays shuts the face, and limits the growth by assumption. A lack of deposition by the precursor alone, or a window's upper end, is therefore no sign that it's stable. In the other limit, if its carbon can also become graphite with no barrier, which may be too easy, the precursor alone still stops up to 650 °C in rev-vdW-DF2. Other residues, or fragments that don't reach bare C, can still shut the face, so that is no sign of stability either. At 325 °C in RPBE the cycles don't settle, but swing, and their mean is given. Such swings need the model's uniform layer, and may not be real.", "r²SCAN+rVV10": 100.0, "RPBE": 100.0}, {"member": "RhCl3", "note": "With shared crowding, 0 K. In rev-vdW-DF2, if it is as volatile as RhI3, RhCl3's dose is over 10,000 times its vapour pressure at 50 to 575 °C, so it would probably just condense there. The model doesn't let it, so any growth there may be false.", "optB88-vdW": 100.0, "RPBE": 0.0}, {"member": "RhCp(CO)2", "note": "The precursor's carbon has no sink in the model's main runs, so any that stays shuts the face, and limits the growth by assumption. A lack of deposition by the precursor alone, or a window's upper end, is therefore no sign that it's stable. In the other limit, if its carbon can also become graphite with no barrier, which may be too easy, the precursor alone first goes on depositing at 400 °C in rev-vdW-DF2. Only bare C atoms and chains become graphite, so any other fragments can jam the face, and delay that by over 100 K. At 400 °C in r²SCAN+rVV10, where no growth is given, Rh starts to deposit within 200 more cycles, though perhaps not as the pure film. A functional was run so long at one temperature at most, so growth may start late at others too. At 400 °C in rev-vdW-DF2; 400 °C in optB88-vdW the cycles don't settle, but swing, and their mean is given. Such swings need the model's uniform layer, and may not be real.", "rev-vdW-DF2": 0.0, "r²SCAN+rVV10": 0.0, "optB88-vdW": 0.0}, {"member": "RhF6", "note": "With shared crowding, 0 K. At 300 °C rev-vdW-DF2 favours solid RhF3 after RhF6, by 0.72 eV an atom. The model keeps such atoms on top, for another dose to remove, so a real film may be less pure, or that solid. That rate is an upper bound, and the pressure can be several powers of ten off, so any etching, onset or end of growth there is unsure. At 75 °C in rev-vdW-DF2; 100 °C in optB88-vdW the cycles don't settle, but swing, and their mean is given. Such swings need the model's uniform layer, and may not be real. Up to 400 °C the film is etched as RhF5 in only some functionals (400 °C in RPBE), so that may be their error. Up to 400 °C the film is etched as RhF4 in only some functionals (350 to 375 °C in RPBE), so that may be their error. Near or below the simulated amounts of F*, DFT's layers rebuild the face or react, so their saturation is unsure, and a real face may go on reacting.", "rev-vdW-DF2": 250.0, "r²SCAN+rVV10": 250.0, "optB88-vdW": 275.0, "RPBE": 75.0}, {"member": "RhH(CO)4", "note": "The precursor's carbon has no sink in the model's main runs, so any that stays shuts the face, and limits the growth by assumption. A lack of deposition by the precursor alone, or a window's upper end, is therefore no sign that it's stable. In the other limit, if its carbon can also become graphite with no barrier, which may be too easy, the precursor alone first goes on depositing at 75 °C in rev-vdW-DF2. Only bare C atoms and chains become graphite, so any other fragments can jam the face, and delay that by over 100 K.", "rev-vdW-DF2": 0.0, "r²SCAN+rVV10": 0.0, "RPBE": 0.0}, {"member": "RhH(PF3)4", "note": "Growth counts as self-limited at 200 °C in optB88-vdW, though it's unlimited at a lower temperature. Only thresholds tell the two apart, so it may still rise in step with the dose. ", "rev-vdW-DF2": 0.0, "r²SCAN+rVV10": 0.0, "optB88-vdW": 0.0, "RPBE": 0.0}, {"member": "[RhCl(CO)2]2", "note": "With shared crowding, 75 K. The precursor's carbon has no sink in the model's main runs, so any that stays shuts the face, and limits the growth by assumption. A lack of deposition by the precursor alone, or a window's upper end, is therefore no sign that it's stable. In the other limit, if its carbon can also become graphite with no barrier, which may be too easy, the precursor alone first goes on depositing at 250 °C in rev-vdW-DF2. Only bare C atoms and chains become graphite, so any other fragments can jam the face, and delay that by over 100 K. RhCl3 (which is assumed to be as volatile as RhI3) leaves as fast as its vapour pressure in the model allows at 475 to 650 °C in rev-vdW-DF2; 550 to 650 °C in r²SCAN+rVV10; 525 to 650 °C in optB88-vdW. That rate is an upper bound, and the pressure can be several powers of ten off, so any etching, onset or end of growth there is unsure.", "r²SCAN+rVV10": 175.0, "RPBE": 0.0}, {"member": "[RhCl(PF3)2]2", "note": "With shared crowding, 175 K. RhCl3 (which is assumed to be as volatile as RhI3) leaves as fast as its vapour pressure in the model allows at 550 to 625 °C in r²SCAN+rVV10; 525 °C in optB88-vdW. That rate is an upper bound, and the pressure can be several powers of ten off, so any etching, onset or end of growth there is unsure.", "RPBE": 0.0}]}]}